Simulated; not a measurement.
{"series": "Thermal ALD on Mo(110) with (CH3)3CNH2", "what_changes": "the metal's precursor", "about": "These values are gathered from the members' own records, and the series may have further members that aren't given here. A pair of members is compared in the methods that have both. The methods disagree on it if two put it in opposite orders, each by more than any stated margin, and it's otherwise too close to tell if one is within that margin. Signs are counted likewise. A percentage is null where the mean size is within the margin. Agreement between methods doesn't show that they're right.", "quantities": [{"quantity": "the lowest temperature at which the film grows, limited or not, in K", "methods_and_checks": ["Our own mean-field simulations of thermal ALD on one face of the film, every 25 °C from 50 to 650 °C, with rate constants from plane-wave DFT: rev-vdW-DF2's structures and vibrations, and each functional's single points. Doses are 10 Pa of the precursor for 2 s and 100 Pa of each co-reactant for 10 s. optB88-vdW is close kin to rev-vdW-DF2, and RPBE has no dispersion, which can give a molecule a false barrier to landing. The model has only the film's own surface and buries free carbon only where a quantity says so, so it can miss the decomposition that ends a real window. It assumes that by-products never return, so that an uphill cycle can run, that a dose of Si or B limits itself, and that just one layer of a compound film can react in a cycle, and mixes freely. It also assumes that H and a co-reactant's own species don't crowd the precursor's, though in DFT's layers they do. Many windows rest on that, so a note gives rev-vdW-DF2's value with shared crowding where it differs. Each cycle has its own list of steps, whose choice can change a carbon-bearing precursor's growth hundreds of times, and decide whether there is any. A full layer can jam, since a step's products need their whole size in it, which can give a false lack of growth. Growth can be very sensitive to those sizes: making one residue 7% smaller cut one cycle's a hundredfold, and giving fragments that differ only in H their own sizes, in place of one, moved some onsets by over 200 K, in several functionals alike. Growth counts as the film's where it's near its composition, the precursor doesn't go on depositing with its residues, and no one foreign solid stays favoured, with over one atom a nm² of its foreign elements on the face, through all the doses (in unlimited growth, the precursor's) of the last cycle, or of most of the last ones where they swing. One usually is after some dose, so a real film may be impure. Growth doesn't count as self-limited where a longer dose of the precursor, or of a co-reactant with Al or Zn, was found to raise the deposit steeply, to several layers. All four functionals put every checked deposition from a halide, a carbonyl or RuO4 too far uphill, by about half of its enthalpy's mean size, so a lack of growth, or etching, may be false even where they agree. This model missed our pass mark against published processes (70% of each outcome right, and temperatures within 50 K, better than guessing their median and 75% in order). So did an earlier version, whose cases guided its changes. It ran at its own doses, on flat faces, and is fitted to no case, but wasn't built blind to any. Growth counted, self-limited or not, at any temperature that the paper tried, unless one foreign solid stayed favoured. The figures are rev-vdW-DF2's. Its new cases are too few for a pass. Of 6 processes that grew the metal, it grew it in 3, but all of those are just old cases with one more dose. In 6 that grew an oxide or a nitride, it grew no metal, but nothing else either. For 7 precursors, its temperatures of decomposition were a mean 219 K from the published ones (42% of the absolute temperature; +162 K with its sign), or 120 K (23%; +40 K) if their carbon can become graphite, against 85 K for guessing their median. Many of the published ones are only upper bounds, and one is disputed. On the old cases, which are no test of the changes, it grew the metal in 19 of the 24 that did (RPBE in 4, and rev-vdW-DF2 in 2 if every adsorbate crowds every other), and wrongly in 3 of the 11 that didn't. It was off by 78 K (16%; +58 K) in 18 lowest reported temperatures of growth, against 47 K for guessing, and by 267 K (50%; +255 K) in 8 of decomposition, or 126 K (24%; +37 K) with graphite, against 86 K. Temperatures outside 50 to 650 °C count as those ends, and without graphite 9 of the 15 precursors didn't decompose below 650 °C. Most of the processes that grew the metal burn the ligands of Ru, Rh or Ir, and none confirms the model's growth from a chloride, or of a silicide or an aluminide. The model also missed our pass mark on published processes for Co, Cu, Ni, Pt, W and four nitrides, with no silicide or aluminide among them. They were listed beforehand, but the model was then changed after runs on closely related cycles, and a few weren't calculated. In rev-vdW-DF2 it grew the metal in 13 of 15 that did (7 if every adsorbate crowds every other, and 4 in RPBE), though two of those were only a Cu precursor's own decomposition. The count stayed at 13 until more of nitrogen's steps were added, which made it 14, but that came after these results had been seen, so the gain is no test. It grew the metal in just 2 of 12 more that had been set aside as poorer tests. It grew a conducting nitride in 2 of 10 that did, and only from 450 °C. Of 28 that gave an oxide, another nitride or nothing, it wrongly grew the conductor in 11 (4 with that crowding), and nothing in 14. With O₂ or O₃ as the only co-reactant, all 12 processes of Co, Cu, Ni and W really gave oxides, but it gave the metal in 7. It was off by a mean 122 K (23% of the absolute temperature; +89 K with its sign) in 11 lowest reported temperatures of growth, most of all on the nitrides, against 79 K for guessing their median. In 11 temperatures of decomposition, many only bounds and none on Cu or Ni, it was off by 264 K (51%; +264 K), or 135 K (26%; +84 K) with graphite, against 66 K. Those figures count as 650 °C the 2 that didn't grow below that, and the 7 that didn't decompose (1 with graphite)."], "members": [{"member": "Mo((CH3)3CN)2(N(CH3)2)2", "note": "None up to 923 K in rev-vdW-DF2, r²SCAN+rVV10, optB88-vdW and RPBE. The precursor's carbon has no sink in the model's main runs, so any that stays shuts the face, and limits the growth by assumption. A lack of deposition by the precursor alone, or a window's upper end, is therefore no sign that it's stable. In the other limit, if its carbon can also become graphite with no barrier, which may be too easy, the precursor alone first goes on depositing at 550 °C in rev-vdW-DF2. Only bare C atoms and chains become graphite, so any other fragments can jam the face, and delay that by over 100 K. Near or below the simulated amounts of C*, DFT's layers rebuild the face or react, so their saturation is unsure, and a real face may go on reacting."}, {"member": "Mo((CH3)3CN)2Cl2", "note": "None up to 923 K in rev-vdW-DF2, r²SCAN+rVV10, optB88-vdW and RPBE. The precursor's carbon has no sink in the model's main runs, so any that stays shuts the face, and limits the growth by assumption. A lack of deposition by the precursor alone, or a window's upper end, is therefore no sign that it's stable. In the other limit, if its carbon can also become graphite with no barrier, which may be too easy, the precursor alone first goes on depositing at 625 °C in rev-vdW-DF2. Only bare C atoms and chains become graphite, so any other fragments can jam the face, and delay that by over 100 K."}, {"member": "Mo(C6H6)(CO)3", "note": "None up to 923 K in rev-vdW-DF2, r²SCAN+rVV10, optB88-vdW and RPBE. In optB88-vdW it may lie at a temperature above 673 K whose equations couldn't be integrated. The cycles already deposit from 373 K in RPBE (solid C), and only the favouring of that solid keeps this from counting. How much of it would form wasn't calculated. The precursor's carbon has no sink in the model's main runs, so any that stays shuts the face, and limits the growth by assumption. A lack of deposition by the precursor alone, or a window's upper end, is therefore no sign that it's stable. In the other limit, if its carbon can also become graphite with no barrier, which may be too easy, the precursor alone first goes on depositing at 225 °C in rev-vdW-DF2. Only bare C atoms and chains become graphite, so any other fragments can jam the face, and delay that by over 100 K. Growth counts as self-limited at 425 to 450 °C in optB88-vdW; 200 to 325 and 425 °C in RPBE, though it's unlimited at a lower temperature. Only thresholds tell the two apart, so it may still rise in step with the dose."}, {"member": "Mo(C6H6)2", "note": "None up to 923 K in rev-vdW-DF2, r²SCAN+rVV10 and optB88-vdW. Perhaps lower in RPBE. The precursor's carbon has no sink in the model's main runs, so any that stays shuts the face, and limits the growth by assumption. A lack of deposition by the precursor alone, or a window's upper end, is therefore no sign that it's stable. In the other limit, if its carbon can also become graphite with no barrier, which may be too easy, the precursor alone first goes on depositing at 150 °C in rev-vdW-DF2. Only bare C atoms and chains become graphite, so any other fragments can jam the face, and delay that by over 100 K. "}, {"member": "Mo(CH2CHCH2)4", "note": "None up to 923 K in rev-vdW-DF2, r²SCAN+rVV10, optB88-vdW and RPBE. As the precursor lands, a ligand already lets go of much of its hold on the metal, so its binding includes that, and its first barriers aren't those of the whole molecule. Whether a search finds such a form is partly chance, and can make similar precursors' binding differ by over 2 eV. The precursor's carbon has no sink in the model's main runs, so any that stays shuts the face, and limits the growth by assumption. A lack of deposition by the precursor alone, or a window's upper end, is therefore no sign that it's stable. In the other limit, if its carbon can also become graphite with no barrier, which may be too easy, the precursor alone first goes on depositing at 225 °C in rev-vdW-DF2. Only bare C atoms and chains become graphite, so any other fragments can jam the face, and delay that by over 100 K."}, {"member": "Mo(CH2CHCH2)Cp(CO)2", "note": "None up to 923 K in rev-vdW-DF2, r²SCAN+rVV10, optB88-vdW and RPBE. As the precursor lands, a ligand already lets go of much of its hold on the metal, so its binding includes that, and its first barriers aren't those of the whole molecule. Whether a search finds such a form is partly chance, and can make similar precursors' binding differ by over 2 eV. The precursor's carbon has no sink in the model's main runs, so any that stays shuts the face, and limits the growth by assumption. A lack of deposition by the precursor alone, or a window's upper end, is therefore no sign that it's stable. In the other limit, if its carbon can also become graphite with no barrier, which may be too easy, the precursor alone first goes on depositing at 525 °C in rev-vdW-DF2. Only bare C atoms and chains become graphite, so any other fragments can jam the face, and delay that by over 100 K."}, {"member": "Mo(CH2CHCHCH2)3", "note": "None up to 923 K in rev-vdW-DF2, r²SCAN+rVV10, optB88-vdW and RPBE. As the precursor lands, a ligand already lets go of much of its hold on the metal, so its binding includes that, and its first barriers aren't those of the whole molecule. Whether a search finds such a form is partly chance, and can make similar precursors' binding differ by over 2 eV. The precursor's carbon has no sink in the model's main runs, so any that stays shuts the face, and limits the growth by assumption. A lack of deposition by the precursor alone, or a window's upper end, is therefore no sign that it's stable. In the other limit, if its carbon can also become graphite with no barrier, which may be too easy, the precursor alone first goes on depositing at 125 °C in rev-vdW-DF2. Only bare C atoms and chains become graphite, so any other fragments can jam the face, and delay that by over 100 K."}, {"member": "Mo(CO)6", "note": "None up to 923 K in rev-vdW-DF2, r²SCAN+rVV10, optB88-vdW and RPBE. How much of it would form wasn't calculated. The precursor's carbon has no sink in the model's main runs, so any that stays shuts the face, and limits the growth by assumption. A lack of deposition by the precursor alone, or a window's upper end, is therefore no sign that it's stable. In the other limit, if its carbon can also become graphite with no barrier, which may be too easy, the precursor alone first goes on depositing at 125 °C in rev-vdW-DF2. Only bare C atoms and chains become graphite, so any other fragments can jam the face, and delay that by over 100 K."}, {"member": "Mo(N(CH3)2)4", "note": "None up to 923 K in rev-vdW-DF2, r²SCAN+rVV10, optB88-vdW and RPBE. The precursor's carbon has no sink in the model's main runs, so any that stays shuts the face, and limits the growth by assumption. A lack of deposition by the precursor alone, or a window's upper end, is therefore no sign that it's stable. In the other limit, if its carbon can also become graphite with no barrier, which may be too easy, the precursor alone first goes on depositing at 525 °C in rev-vdW-DF2. Only bare C atoms and chains become graphite, so any other fragments can jam the face, and delay that by over 100 K. Near or below the simulated amounts of C*, DFT's layers rebuild the face or react, so their saturation is unsure, and a real face may go on reacting."}, {"member": "Mo(PF3)6", "note": "None up to 923 K in rev-vdW-DF2, r²SCAN+rVV10, optB88-vdW and RPBE."}, {"member": "Mo(PhEt)2", "note": "None up to 923 K in rev-vdW-DF2, r²SCAN+rVV10, optB88-vdW and RPBE. The precursor's carbon has no sink in the model's main runs, so any that stays shuts the face, and limits the growth by assumption. A lack of deposition by the precursor alone, or a window's upper end, is therefore no sign that it's stable. In the other limit, if its carbon can also become graphite with no barrier, which may be too easy, the precursor alone first goes on depositing at 200 °C in rev-vdW-DF2. Only bare C atoms and chains become graphite, so any other fragments can jam the face, and delay that by over 100 K."}, {"member": "Mo(PhMe)2", "note": "None up to 923 K in rev-vdW-DF2, r²SCAN+rVV10, optB88-vdW and RPBE. The precursor's carbon has no sink in the model's main runs, so any that stays shuts the face, and limits the growth by assumption. A lack of deposition by the precursor alone, or a window's upper end, is therefore no sign that it's stable. In the other limit, if its carbon can also become graphite with no barrier, which may be too easy, the precursor alone first goes on depositing at 100 °C in rev-vdW-DF2. Only bare C atoms and chains become graphite, so any other fragments can jam the face, and delay that by over 100 K."}, {"member": "Mo(acac)3", "note": "None up to 923 K in rev-vdW-DF2, r²SCAN+rVV10, optB88-vdW and RPBE. As the precursor lands, a ligand already lets go of much of its hold on the metal, so its binding includes that, and its first barriers aren't those of the whole molecule. Whether a search finds such a form is partly chance, and can make similar precursors' binding differ by over 2 eV. The precursor's carbon has no sink in the model's main runs, so any that stays shuts the face, and limits the growth by assumption. A lack of deposition by the precursor alone, or a window's upper end, is therefore no sign that it's stable. In the other limit, if its carbon can also become graphite with no barrier, which may be too easy, the precursor alone first goes on depositing at 625 °C in rev-vdW-DF2. Only bare C atoms and chains become graphite, so any other fragments can jam the face, and delay that by over 100 K."}, {"member": "MoBr4", "note": "None up to 923 K in RPBE. The cycles already deposit from 748 K in optB88-vdW (solid MoBr2), and only the favouring of that solid keeps this from counting. How much of it would form wasn't calculated. Up to 400 °C the film is etched as MoBr3 in only some functionals (375 to 400 °C in RPBE), so that may be their error. At 375 °C that gas's vapour pressure is about 1e-4 Pa in rev-vdW-DF2, 1e-6 Pa in r²SCAN+rVV10, 1e-5 Pa in optB88-vdW and 1e7 Pa in RPBE.", "rev-vdW-DF2": 723.0, "r²SCAN+rVV10": 823.0, "optB88-vdW": 773.0}, {"member": "MoCl4", "note": "None up to 923 K in rev-vdW-DF2, r²SCAN+rVV10, optB88-vdW and RPBE. Up to 400 °C the film is etched as MoCl3 in only some functionals (375 to 400 °C in RPBE), so that may be their error. At 375 °C that gas's vapour pressure is about 1e-4 Pa in rev-vdW-DF2, 1e-5 Pa in r²SCAN+rVV10, 1e-5 Pa in optB88-vdW and 1e8 Pa in RPBE."}, {"member": "MoCl5", "note": "None up to 923 K in rev-vdW-DF2, r²SCAN+rVV10, optB88-vdW and RPBE. MoCl4 leaves as fast as its vapour pressure in the model allows at 50 °C in optB88-vdW. That rate is an upper bound, and the pressure can be several powers of ten off, so any etching, onset or end of growth there is unsure. Up to 400 °C the film is etched as MoCl4 in only some functionals (400 °C in RPBE), so that may be their error."}, {"member": "MoCp(CO)2(NO)", "note": "None up to 923 K in rev-vdW-DF2, r²SCAN+rVV10, optB88-vdW and RPBE. The precursor's carbon has no sink in the model's main runs, so any that stays shuts the face, and limits the growth by assumption. A lack of deposition by the precursor alone, or a window's upper end, is therefore no sign that it's stable. In the other limit, if its carbon can also become graphite with no barrier, which may be too easy, the precursor alone first goes on depositing at 575 °C in rev-vdW-DF2. Only bare C atoms and chains become graphite, so any other fragments can jam the face, and delay that by over 100 K."}, {"member": "MoCp2Cl2", "note": "None up to 923 K in rev-vdW-DF2, r²SCAN+rVV10, optB88-vdW and RPBE. As the precursor lands, a ligand already lets go of much of its hold on the metal, so its binding includes that, and its first barriers aren't those of the whole molecule. Whether a search finds such a form is partly chance, and can make similar precursors' binding differ by over 2 eV. The precursor's carbon has no sink in the model's main runs, so any that stays shuts the face, and limits the growth by assumption. A lack of deposition by the precursor alone, or a window's upper end, is therefore no sign that it's stable. In the other limit, if its carbon can also become graphite with no barrier, which may be too easy, the precursor alone first goes on depositing at 400 °C in rev-vdW-DF2. Only bare C atoms and chains become graphite, so any other fragments can jam the face, and delay that by over 100 K."}, {"member": "MoF5", "note": "None up to 923 K in rev-vdW-DF2 and RPBE. MoF4 leaves as fast as its vapour pressure in the model allows at 100 °C in rev-vdW-DF2; 175 to 225 °C in r²SCAN+rVV10; 150 to 175 °C in optB88-vdW. That rate is an upper bound, and the pressure can be several powers of ten off, so any etching, onset or end of growth there is unsure. Up to 400 °C the film is etched as MoF4 in only some functionals (350 to 400 °C in RPBE), so that may be their error.", "r²SCAN+rVV10": 448.0, "optB88-vdW": 423.0}, {"member": "MoF6", "note": "None up to 923 K in rev-vdW-DF2, r²SCAN+rVV10, optB88-vdW and RPBE."}, {"member": "MoH2(EtCp)2", "note": "None up to 923 K in rev-vdW-DF2, r²SCAN+rVV10, optB88-vdW and RPBE. The cycles already deposit from 398 K in RPBE (solid Mo2C), and only the favouring of that solid keeps this from counting. How much of it would form wasn't calculated. As the precursor lands, a ligand already lets go of much of its hold on the metal, so its binding includes that, and its first barriers aren't those of the whole molecule. Whether a search finds such a form is partly chance, and can make similar precursors' binding differ by over 2 eV. The precursor's carbon has no sink in the model's main runs, so any that stays shuts the face, and limits the growth by assumption. A lack of deposition by the precursor alone, or a window's upper end, is therefore no sign that it's stable. In the other limit, if its carbon can also become graphite with no barrier, which may be too easy, the precursor alone first goes on depositing at 200 °C in rev-vdW-DF2. Only bare C atoms and chains become graphite, so any other fragments can jam the face, and delay that by over 100 K."}, {"member": "MoH2Cp2", "note": "None up to 923 K in rev-vdW-DF2, r²SCAN+rVV10, optB88-vdW and RPBE. As the precursor lands, a ligand already lets go of much of its hold on the metal, so its binding includes that, and its first barriers aren't those of the whole molecule. Whether a search finds such a form is partly chance, and can make similar precursors' binding differ by over 2 eV. The precursor's carbon has no sink in the model's main runs, so any that stays shuts the face, and limits the growth by assumption. A lack of deposition by the precursor alone, or a window's upper end, is therefore no sign that it's stable. In the other limit, if its carbon can also become graphite with no barrier, which may be too easy, the precursor alone first goes on depositing at 75 °C in rev-vdW-DF2. Only bare C atoms and chains become graphite, so any other fragments can jam the face, and delay that by over 100 K."}, {"member": "MoHCp(CO)3", "note": "None up to 923 K in rev-vdW-DF2, r²SCAN+rVV10, optB88-vdW and RPBE. The precursor's carbon has no sink in the model's main runs, so any that stays shuts the face, and limits the growth by assumption. A lack of deposition by the precursor alone, or a window's upper end, is therefore no sign that it's stable. In the other limit, if its carbon can also become graphite with no barrier, which may be too easy, the precursor alone first goes on depositing at 250 °C in rev-vdW-DF2. Only bare C atoms and chains become graphite, so any other fragments can jam the face, and delay that by over 100 K."}, {"member": "MoI4", "note": "MoI3 leaves as fast as its vapour pressure in the model allows at 400 to 425 °C in rev-vdW-DF2; 425 to 550 °C in r²SCAN+rVV10; 425 to 450 °C in optB88-vdW. That rate is an upper bound, and the pressure can be several powers of ten off, so any etching, onset or end of growth there is unsure. In rev-vdW-DF2 MoI4's dose is over 10,000 times its vapour pressure at 50 to 75 °C, so it would probably just condense there. The model doesn't let it, so any growth there may be false.", "rev-vdW-DF2": 523.0, "optB88-vdW": 548.0, "RPBE": 448.0}, {"member": "MoO2(acac)2", "note": "None up to 923 K in rev-vdW-DF2, r²SCAN+rVV10, optB88-vdW and RPBE. The precursor's carbon has no sink in the model's main runs, so any that stays shuts the face, and limits the growth by assumption. A lack of deposition by the precursor alone, or a window's upper end, is therefore no sign that it's stable. In the other limit, if its carbon can also become graphite with no barrier, which may be too easy, the precursor alone first goes on depositing at 625 °C in rev-vdW-DF2. Only bare C atoms and chains become graphite, so any other fragments can jam the face, and delay that by over 100 K."}, {"member": "MoO2Br2", "note": "None up to 923 K in rev-vdW-DF2, r²SCAN+rVV10, optB88-vdW and RPBE. Near or below the simulated amounts of O*, DFT's layers rebuild the face or react, so their saturation is unsure, and a real face may go on reacting."}, {"member": "MoO2Cl2", "note": "None up to 923 K in rev-vdW-DF2, r²SCAN+rVV10, optB88-vdW and RPBE. Near or below the simulated amounts of O*, DFT's layers rebuild the face or react, so their saturation is unsure, and a real face may go on reacting."}, {"member": "MoO2F2", "note": "None up to 923 K in rev-vdW-DF2, r²SCAN+rVV10, optB88-vdW and RPBE. Near or below the simulated amounts of O*, DFT's layers rebuild the face or react, so their saturation is unsure, and a real face may go on reacting."}, {"member": "MoO2I2", "note": "None up to 923 K in rev-vdW-DF2, r²SCAN+rVV10, optB88-vdW and RPBE. In rev-vdW-DF2 MoO2I2's dose is over 10,000 times its vapour pressure at 50 to 75 °C, so it would probably just condense there. The model doesn't let it, so any growth there may be false. Near or below the simulated amounts of O*, DFT's layers rebuild the face or react, so their saturation is unsure, and a real face may go on reacting."}, {"member": "MoOCl3", "note": "None up to 923 K in r²SCAN+rVV10, optB88-vdW and RPBE. MoCl3 or MoCl4 or MoOCl2 leaves as fast as its vapour pressure in the model allows at 50 to 150 and 350 to 375 °C in optB88-vdW. That rate is an upper bound, and the pressure can be several powers of ten off, so any etching, onset or end of growth there is unsure. Up to 400 °C the film is etched as MoO2Cl2 in only some functionals (325 °C in RPBE), so that may be their error. Up to 400 °C the film is etched as MoCl4 in only some functionals (350 to 400 °C in RPBE), so that may be their error. Near or below the simulated amounts of O*, DFT's layers rebuild the face or react, so their saturation is unsure, and a real face may go on reacting.", "rev-vdW-DF2": 648.0}, {"member": "MoOCl4", "note": "None up to 923 K in rev-vdW-DF2, r²SCAN+rVV10, optB88-vdW and RPBE. Near or below the simulated amounts of O*, DFT's layers rebuild the face or react, so their saturation is unsure, and a real face may go on reacting."}, {"member": "MoOF4", "note": "None up to 923 K in rev-vdW-DF2, r²SCAN+rVV10, optB88-vdW and RPBE. Up to 400 °C the film is etched as MoF4 in only some functionals (400 °C in RPBE), so that may be their error. Near or below the simulated amounts of O*, DFT's layers rebuild the face or react, so their saturation is unsure, and a real face may go on reacting."}]}, {"quantity": "the lowest temperature at which the precursor by itself goes on depositing its metal, or a carbide, nitride, oxide or phosphide of it, in K", "methods_and_checks": ["Our own mean-field simulations of thermal ALD on one face of the film, every 25 °C from 50 to 650 °C, with rate constants from plane-wave DFT: rev-vdW-DF2's structures and vibrations, and each functional's single points. Doses are 10 Pa of the precursor for 2 s and 100 Pa of each co-reactant for 10 s. optB88-vdW is close kin to rev-vdW-DF2, and RPBE has no dispersion, which can give a molecule a false barrier to landing. The model has only the film's own surface and buries free carbon only where a quantity says so, so it can miss the decomposition that ends a real window. It assumes that by-products never return, so that an uphill cycle can run, that a dose of Si or B limits itself, and that just one layer of a compound film can react in a cycle, and mixes freely. It also assumes that H and a co-reactant's own species don't crowd the precursor's, though in DFT's layers they do. Many windows rest on that, so a note gives rev-vdW-DF2's value with shared crowding where it differs. Each cycle has its own list of steps, whose choice can change a carbon-bearing precursor's growth hundreds of times, and decide whether there is any. A full layer can jam, since a step's products need their whole size in it, which can give a false lack of growth. Growth can be very sensitive to those sizes: making one residue 7% smaller cut one cycle's a hundredfold, and giving fragments that differ only in H their own sizes, in place of one, moved some onsets by over 200 K, in several functionals alike. Growth counts as the film's where it's near its composition, the precursor doesn't go on depositing with its residues, and no one foreign solid stays favoured, with over one atom a nm² of its foreign elements on the face, through all the doses (in unlimited growth, the precursor's) of the last cycle, or of most of the last ones where they swing. One usually is after some dose, so a real film may be impure. Growth doesn't count as self-limited where a longer dose of the precursor, or of a co-reactant with Al or Zn, was found to raise the deposit steeply, to several layers. All four functionals put every checked deposition from a halide, a carbonyl or RuO4 too far uphill, by about half of its enthalpy's mean size, so a lack of growth, or etching, may be false even where they agree. This model missed our pass mark against published processes (70% of each outcome right, and temperatures within 50 K, better than guessing their median and 75% in order). So did an earlier version, whose cases guided its changes. It ran at its own doses, on flat faces, and is fitted to no case, but wasn't built blind to any. Growth counted, self-limited or not, at any temperature that the paper tried, unless one foreign solid stayed favoured. The figures are rev-vdW-DF2's. Its new cases are too few for a pass. Of 6 processes that grew the metal, it grew it in 3, but all of those are just old cases with one more dose. In 6 that grew an oxide or a nitride, it grew no metal, but nothing else either. For 7 precursors, its temperatures of decomposition were a mean 219 K from the published ones (42% of the absolute temperature; +162 K with its sign), or 120 K (23%; +40 K) if their carbon can become graphite, against 85 K for guessing their median. Many of the published ones are only upper bounds, and one is disputed. On the old cases, which are no test of the changes, it grew the metal in 19 of the 24 that did (RPBE in 4, and rev-vdW-DF2 in 2 if every adsorbate crowds every other), and wrongly in 3 of the 11 that didn't. It was off by 78 K (16%; +58 K) in 18 lowest reported temperatures of growth, against 47 K for guessing, and by 267 K (50%; +255 K) in 8 of decomposition, or 126 K (24%; +37 K) with graphite, against 86 K. Temperatures outside 50 to 650 °C count as those ends, and without graphite 9 of the 15 precursors didn't decompose below 650 °C. Most of the processes that grew the metal burn the ligands of Ru, Rh or Ir, and none confirms the model's growth from a chloride, or of a silicide or an aluminide. The model also missed our pass mark on published processes for Co, Cu, Ni, Pt, W and four nitrides, with no silicide or aluminide among them. They were listed beforehand, but the model was then changed after runs on closely related cycles, and a few weren't calculated. In rev-vdW-DF2 it grew the metal in 13 of 15 that did (7 if every adsorbate crowds every other, and 4 in RPBE), though two of those were only a Cu precursor's own decomposition. The count stayed at 13 until more of nitrogen's steps were added, which made it 14, but that came after these results had been seen, so the gain is no test. It grew the metal in just 2 of 12 more that had been set aside as poorer tests. It grew a conducting nitride in 2 of 10 that did, and only from 450 °C. Of 28 that gave an oxide, another nitride or nothing, it wrongly grew the conductor in 11 (4 with that crowding), and nothing in 14. With O₂ or O₃ as the only co-reactant, all 12 processes of Co, Cu, Ni and W really gave oxides, but it gave the metal in 7. It was off by a mean 122 K (23% of the absolute temperature; +89 K with its sign) in 11 lowest reported temperatures of growth, most of all on the nitrides, against 79 K for guessing their median. In 11 temperatures of decomposition, many only bounds and none on Cu or Ni, it was off by 264 K (51%; +264 K), or 135 K (26%; +84 K) with graphite, against 66 K. Those figures count as 650 °C the 2 that didn't grow below that, and the 7 that didn't decompose (1 with graphite)."], "members": [{"member": "Mo((CH3)3CN)2(N(CH3)2)2", "note": "No temperature can be given in rev-vdW-DF2, r²SCAN+rVV10, optB88-vdW and RPBE. The precursor's carbon has no sink in the model's main runs, so any that stays shuts the face, and limits the growth by assumption. A lack of deposition by the precursor alone, or a window's upper end, is therefore no sign that it's stable. In the other limit, if its carbon can also become graphite with no barrier, which may be too easy, the precursor alone first goes on depositing at 550 °C in rev-vdW-DF2. Only bare C atoms and chains become graphite, so any other fragments can jam the face, and delay that by over 100 K. Near or below the simulated amounts of C*, DFT's layers rebuild the face or react, so their saturation is unsure, and a real face may go on reacting."}, {"member": "Mo((CH3)3CN)2Cl2", "note": "No temperature can be given in rev-vdW-DF2, r²SCAN+rVV10, optB88-vdW and RPBE. The precursor's carbon has no sink in the model's main runs, so any that stays shuts the face, and limits the growth by assumption. A lack of deposition by the precursor alone, or a window's upper end, is therefore no sign that it's stable. In the other limit, if its carbon can also become graphite with no barrier, which may be too easy, the precursor alone first goes on depositing at 625 °C in rev-vdW-DF2. Only bare C atoms and chains become graphite, so any other fragments can jam the face, and delay that by over 100 K."}, {"member": "Mo(C6H6)(CO)3", "note": "The precursor's carbon has no sink in the model's main runs, so any that stays shuts the face, and limits the growth by assumption. A lack of deposition by the precursor alone, or a window's upper end, is therefore no sign that it's stable. In the other limit, if its carbon can also become graphite with no barrier, which may be too easy, the precursor alone first goes on depositing at 225 °C in rev-vdW-DF2. Only bare C atoms and chains become graphite, so any other fragments can jam the face, and delay that by over 100 K.", "rev-vdW-DF2": 648.0, "optB88-vdW": 523.0, "RPBE": 398.0}, {"member": "Mo(C6H6)2", "note": "Perhaps lower in RPBE. The precursor's carbon has no sink in the model's main runs, so any that stays shuts the face, and limits the growth by assumption. A lack of deposition by the precursor alone, or a window's upper end, is therefore no sign that it's stable. In the other limit, if its carbon can also become graphite with no barrier, which may be too easy, the precursor alone first goes on depositing at 150 °C in rev-vdW-DF2. Only bare C atoms and chains become graphite, so any other fragments can jam the face, and delay that by over 100 K."}, {"member": "Mo(CH2CHCH2)4", "note": "No temperature can be given in rev-vdW-DF2, r²SCAN+rVV10, optB88-vdW and RPBE. As the precursor lands, a ligand already lets go of much of its hold on the metal, so its binding includes that, and its first barriers aren't those of the whole molecule. Whether a search finds such a form is partly chance, and can make similar precursors' binding differ by over 2 eV. The precursor's carbon has no sink in the model's main runs, so any that stays shuts the face, and limits the growth by assumption. A lack of deposition by the precursor alone, or a window's upper end, is therefore no sign that it's stable. In the other limit, if its carbon can also become graphite with no barrier, which may be too easy, the precursor alone first goes on depositing at 225 °C in rev-vdW-DF2. Only bare C atoms and chains become graphite, so any other fragments can jam the face, and delay that by over 100 K."}, {"member": "Mo(CH2CHCH2)Cp(CO)2", "note": "No temperature can be given in rev-vdW-DF2, r²SCAN+rVV10, optB88-vdW and RPBE. As the precursor lands, a ligand already lets go of much of its hold on the metal, so its binding includes that, and its first barriers aren't those of the whole molecule. Whether a search finds such a form is partly chance, and can make similar precursors' binding differ by over 2 eV. The precursor's carbon has no sink in the model's main runs, so any that stays shuts the face, and limits the growth by assumption. A lack of deposition by the precursor alone, or a window's upper end, is therefore no sign that it's stable. In the other limit, if its carbon can also become graphite with no barrier, which may be too easy, the precursor alone first goes on depositing at 525 °C in rev-vdW-DF2. Only bare C atoms and chains become graphite, so any other fragments can jam the face, and delay that by over 100 K."}, {"member": "Mo(CH2CHCHCH2)3", "note": "No temperature can be given in rev-vdW-DF2, r²SCAN+rVV10, optB88-vdW and RPBE. As the precursor lands, a ligand already lets go of much of its hold on the metal, so its binding includes that, and its first barriers aren't those of the whole molecule. Whether a search finds such a form is partly chance, and can make similar precursors' binding differ by over 2 eV. The precursor's carbon has no sink in the model's main runs, so any that stays shuts the face, and limits the growth by assumption. A lack of deposition by the precursor alone, or a window's upper end, is therefore no sign that it's stable. In the other limit, if its carbon can also become graphite with no barrier, which may be too easy, the precursor alone first goes on depositing at 125 °C in rev-vdW-DF2. Only bare C atoms and chains become graphite, so any other fragments can jam the face, and delay that by over 100 K."}, {"member": "Mo(CO)6", "note": "Perhaps lower in RPBE. The precursor's carbon has no sink in the model's main runs, so any that stays shuts the face, and limits the growth by assumption. A lack of deposition by the precursor alone, or a window's upper end, is therefore no sign that it's stable. In the other limit, if its carbon can also become graphite with no barrier, which may be too easy, the precursor alone first goes on depositing at 125 °C in rev-vdW-DF2. Only bare C atoms and chains become graphite, so any other fragments can jam the face, and delay that by over 100 K.", "rev-vdW-DF2": 398.0, "r²SCAN+rVV10": 423.0, "optB88-vdW": 398.0}, {"member": "Mo(N(CH3)2)4", "note": "No temperature can be given in rev-vdW-DF2, r²SCAN+rVV10, optB88-vdW and RPBE. The precursor's carbon has no sink in the model's main runs, so any that stays shuts the face, and limits the growth by assumption. A lack of deposition by the precursor alone, or a window's upper end, is therefore no sign that it's stable. In the other limit, if its carbon can also become graphite with no barrier, which may be too easy, the precursor alone first goes on depositing at 525 °C in rev-vdW-DF2. Only bare C atoms and chains become graphite, so any other fragments can jam the face, and delay that by over 100 K. Near or below the simulated amounts of C*, DFT's layers rebuild the face or react, so their saturation is unsure, and a real face may go on reacting."}, {"member": "Mo(PF3)6", "note": "None up to 923 K in rev-vdW-DF2, r²SCAN+rVV10, optB88-vdW and RPBE."}, {"member": "Mo(PhEt)2", "note": "No temperature can be given in r²SCAN+rVV10 and RPBE. With shared crowding, 873 K. The precursor's carbon has no sink in the model's main runs, so any that stays shuts the face, and limits the growth by assumption. A lack of deposition by the precursor alone, or a window's upper end, is therefore no sign that it's stable. In the other limit, if its carbon can also become graphite with no barrier, which may be too easy, the precursor alone first goes on depositing at 200 °C in rev-vdW-DF2. Only bare C atoms and chains become graphite, so any other fragments can jam the face, and delay that by over 100 K.", "rev-vdW-DF2": 923.0, "optB88-vdW": 898.0}, {"member": "Mo(PhMe)2", "note": "No temperature can be given in rev-vdW-DF2, r²SCAN+rVV10, optB88-vdW and RPBE. The precursor's carbon has no sink in the model's main runs, so any that stays shuts the face, and limits the growth by assumption. A lack of deposition by the precursor alone, or a window's upper end, is therefore no sign that it's stable. In the other limit, if its carbon can also become graphite with no barrier, which may be too easy, the precursor alone first goes on depositing at 100 °C in rev-vdW-DF2. Only bare C atoms and chains become graphite, so any other fragments can jam the face, and delay that by over 100 K."}, {"member": "Mo(acac)3", "note": "No temperature can be given in rev-vdW-DF2, r²SCAN+rVV10, optB88-vdW and RPBE. As the precursor lands, a ligand already lets go of much of its hold on the metal, so its binding includes that, and its first barriers aren't those of the whole molecule. Whether a search finds such a form is partly chance, and can make similar precursors' binding differ by over 2 eV. The precursor's carbon has no sink in the model's main runs, so any that stays shuts the face, and limits the growth by assumption. A lack of deposition by the precursor alone, or a window's upper end, is therefore no sign that it's stable. In the other limit, if its carbon can also become graphite with no barrier, which may be too easy, the precursor alone first goes on depositing at 625 °C in rev-vdW-DF2. Only bare C atoms and chains become graphite, so any other fragments can jam the face, and delay that by over 100 K."}, {"member": "MoBr4", "note": "None up to 923 K in RPBE.", "rev-vdW-DF2": 723.0, "r²SCAN+rVV10": 823.0, "optB88-vdW": 748.0}, {"member": "MoCl4", "note": "None up to 923 K in rev-vdW-DF2, r²SCAN+rVV10, optB88-vdW and RPBE."}, {"member": "MoCl5", "note": "None up to 923 K in rev-vdW-DF2, r²SCAN+rVV10, optB88-vdW and RPBE. MoCl4 leaves as fast as its vapour pressure in the model allows at 50 °C in optB88-vdW. That rate is an upper bound, and the pressure can be several powers of ten off, so any etching, onset or end of growth there is unsure."}, {"member": "MoCp(CO)2(NO)", "note": "No temperature can be given in rev-vdW-DF2, r²SCAN+rVV10, optB88-vdW and RPBE. The precursor's carbon has no sink in the model's main runs, so any that stays shuts the face, and limits the growth by assumption. A lack of deposition by the precursor alone, or a window's upper end, is therefore no sign that it's stable. In the other limit, if its carbon can also become graphite with no barrier, which may be too easy, the precursor alone first goes on depositing at 575 °C in rev-vdW-DF2. Only bare C atoms and chains become graphite, so any other fragments can jam the face, and delay that by over 100 K."}, {"member": "MoCp2Cl2", "note": "No temperature can be given in rev-vdW-DF2, r²SCAN+rVV10, optB88-vdW and RPBE. As the precursor lands, a ligand already lets go of much of its hold on the metal, so its binding includes that, and its first barriers aren't those of the whole molecule. Whether a search finds such a form is partly chance, and can make similar precursors' binding differ by over 2 eV. The precursor's carbon has no sink in the model's main runs, so any that stays shuts the face, and limits the growth by assumption. A lack of deposition by the precursor alone, or a window's upper end, is therefore no sign that it's stable. In the other limit, if its carbon can also become graphite with no barrier, which may be too easy, the precursor alone first goes on depositing at 400 °C in rev-vdW-DF2. Only bare C atoms and chains become graphite, so any other fragments can jam the face, and delay that by over 100 K."}, {"member": "MoF5", "note": "None up to 923 K in rev-vdW-DF2 and RPBE. MoF4 leaves as fast as its vapour pressure in the model allows at 100 °C in rev-vdW-DF2; 175 to 225 °C in r²SCAN+rVV10; 150 to 175 °C in optB88-vdW. That rate is an upper bound, and the pressure can be several powers of ten off, so any etching, onset or end of growth there is unsure.", "r²SCAN+rVV10": 448.0, "optB88-vdW": 423.0}, {"member": "MoF6", "note": "None up to 923 K in rev-vdW-DF2, r²SCAN+rVV10, optB88-vdW and RPBE."}, {"member": "MoH2(EtCp)2", "note": "No temperature can be given in rev-vdW-DF2, r²SCAN+rVV10 and optB88-vdW. As the precursor lands, a ligand already lets go of much of its hold on the metal, so its binding includes that, and its first barriers aren't those of the whole molecule. Whether a search finds such a form is partly chance, and can make similar precursors' binding differ by over 2 eV. The precursor's carbon has no sink in the model's main runs, so any that stays shuts the face, and limits the growth by assumption. A lack of deposition by the precursor alone, or a window's upper end, is therefore no sign that it's stable. In the other limit, if its carbon can also become graphite with no barrier, which may be too easy, the precursor alone first goes on depositing at 200 °C in rev-vdW-DF2. Only bare C atoms and chains become graphite, so any other fragments can jam the face, and delay that by over 100 K.", "RPBE": 398.0}, {"member": "MoH2Cp2", "note": "No temperature can be given in rev-vdW-DF2, r²SCAN+rVV10, optB88-vdW and RPBE. As the precursor lands, a ligand already lets go of much of its hold on the metal, so its binding includes that, and its first barriers aren't those of the whole molecule. Whether a search finds such a form is partly chance, and can make similar precursors' binding differ by over 2 eV. The precursor's carbon has no sink in the model's main runs, so any that stays shuts the face, and limits the growth by assumption. A lack of deposition by the precursor alone, or a window's upper end, is therefore no sign that it's stable. In the other limit, if its carbon can also become graphite with no barrier, which may be too easy, the precursor alone first goes on depositing at 75 °C in rev-vdW-DF2. Only bare C atoms and chains become graphite, so any other fragments can jam the face, and delay that by over 100 K."}, {"member": "MoHCp(CO)3", "note": "No temperature can be given in rev-vdW-DF2, r²SCAN+rVV10 and optB88-vdW. The precursor's carbon has no sink in the model's main runs, so any that stays shuts the face, and limits the growth by assumption. A lack of deposition by the precursor alone, or a window's upper end, is therefore no sign that it's stable. In the other limit, if its carbon can also become graphite with no barrier, which may be too easy, the precursor alone first goes on depositing at 250 °C in rev-vdW-DF2. Only bare C atoms and chains become graphite, so any other fragments can jam the face, and delay that by over 100 K.", "RPBE": 523.0}, {"member": "MoI4", "note": "MoI3 leaves as fast as its vapour pressure in the model allows at 400 to 425 °C in rev-vdW-DF2; 425 to 525 °C in r²SCAN+rVV10; 425 to 450 °C in optB88-vdW. That rate is an upper bound, and the pressure can be several powers of ten off, so any etching, onset or end of growth there is unsure. In rev-vdW-DF2 MoI4's dose is over 10,000 times its vapour pressure at 50 to 75 °C, so it would probably just condense there. The model doesn't let it, so any growth there may be false.", "rev-vdW-DF2": 523.0, "optB88-vdW": 548.0, "RPBE": 448.0}, {"member": "MoO2(acac)2", "note": "No temperature can be given in rev-vdW-DF2, r²SCAN+rVV10, optB88-vdW and RPBE. The precursor's carbon has no sink in the model's main runs, so any that stays shuts the face, and limits the growth by assumption. A lack of deposition by the precursor alone, or a window's upper end, is therefore no sign that it's stable. In the other limit, if its carbon can also become graphite with no barrier, which may be too easy, the precursor alone first goes on depositing at 625 °C in rev-vdW-DF2. Only bare C atoms and chains become graphite, so any other fragments can jam the face, and delay that by over 100 K."}, {"member": "MoO2Br2", "note": "None up to 923 K in rev-vdW-DF2, r²SCAN+rVV10, optB88-vdW and RPBE. Near or below the simulated amounts of O*, DFT's layers rebuild the face or react, so their saturation is unsure, and a real face may go on reacting."}, {"member": "MoO2Cl2", "note": "None up to 923 K in rev-vdW-DF2, r²SCAN+rVV10, optB88-vdW and RPBE. Near or below the simulated amounts of O*, DFT's layers rebuild the face or react, so their saturation is unsure, and a real face may go on reacting."}, {"member": "MoO2F2", "note": "None up to 923 K in rev-vdW-DF2, r²SCAN+rVV10, optB88-vdW and RPBE. Near or below the simulated amounts of O*, DFT's layers rebuild the face or react, so their saturation is unsure, and a real face may go on reacting."}, {"member": "MoO2I2", "note": "None up to 923 K in rev-vdW-DF2, r²SCAN+rVV10, optB88-vdW and RPBE. In rev-vdW-DF2 MoO2I2's dose is over 10,000 times its vapour pressure at 50 to 75 °C, so it would probably just condense there. The model doesn't let it, so any growth there may be false. Near or below the simulated amounts of O*, DFT's layers rebuild the face or react, so their saturation is unsure, and a real face may go on reacting."}, {"member": "MoOCl3", "note": "None up to 923 K in r²SCAN+rVV10, optB88-vdW and RPBE. MoCl3 or MoCl4 or MoOCl2 leaves as fast as its vapour pressure in the model allows at 50 to 150 and 350 to 375 °C in optB88-vdW. That rate is an upper bound, and the pressure can be several powers of ten off, so any etching, onset or end of growth there is unsure. Near or below the simulated amounts of O*, DFT's layers rebuild the face or react, so their saturation is unsure, and a real face may go on reacting.", "rev-vdW-DF2": 648.0}, {"member": "MoOCl4", "note": "None up to 923 K in rev-vdW-DF2, r²SCAN+rVV10, optB88-vdW and RPBE. Near or below the simulated amounts of O*, DFT's layers rebuild the face or react, so their saturation is unsure, and a real face may go on reacting."}, {"member": "MoOF4", "note": "None up to 923 K in rev-vdW-DF2, r²SCAN+rVV10, optB88-vdW and RPBE. Near or below the simulated amounts of O*, DFT's layers rebuild the face or react, so their saturation is unsure, and a real face may go on reacting."}]}, {"quantity": "the lowest temperature at which one dose of the precursor by itself leaves a C atom a nm² in broken ligands, in K", "methods_and_checks": ["Our own mean-field simulations of thermal ALD on one face of the film, every 25 °C from 50 to 650 °C, with rate constants from plane-wave DFT: rev-vdW-DF2's structures and vibrations, and each functional's single points. Doses are 10 Pa of the precursor for 2 s and 100 Pa of each co-reactant for 10 s. optB88-vdW is close kin to rev-vdW-DF2, and RPBE has no dispersion, which can give a molecule a false barrier to landing. The model has only the film's own surface and buries free carbon only where a quantity says so, so it can miss the decomposition that ends a real window. It assumes that by-products never return, so that an uphill cycle can run, that a dose of Si or B limits itself, and that just one layer of a compound film can react in a cycle, and mixes freely. It also assumes that H and a co-reactant's own species don't crowd the precursor's, though in DFT's layers they do. Many windows rest on that, so a note gives rev-vdW-DF2's value with shared crowding where it differs. Each cycle has its own list of steps, whose choice can change a carbon-bearing precursor's growth hundreds of times, and decide whether there is any. A full layer can jam, since a step's products need their whole size in it, which can give a false lack of growth. Growth can be very sensitive to those sizes: making one residue 7% smaller cut one cycle's a hundredfold, and giving fragments that differ only in H their own sizes, in place of one, moved some onsets by over 200 K, in several functionals alike. Growth counts as the film's where it's near its composition, the precursor doesn't go on depositing with its residues, and no one foreign solid stays favoured, with over one atom a nm² of its foreign elements on the face, through all the doses (in unlimited growth, the precursor's) of the last cycle, or of most of the last ones where they swing. One usually is after some dose, so a real film may be impure. Growth doesn't count as self-limited where a longer dose of the precursor, or of a co-reactant with Al or Zn, was found to raise the deposit steeply, to several layers. All four functionals put every checked deposition from a halide, a carbonyl or RuO4 too far uphill, by about half of its enthalpy's mean size, so a lack of growth, or etching, may be false even where they agree. This model missed our pass mark against published processes (70% of each outcome right, and temperatures within 50 K, better than guessing their median and 75% in order). So did an earlier version, whose cases guided its changes. It ran at its own doses, on flat faces, and is fitted to no case, but wasn't built blind to any. Growth counted, self-limited or not, at any temperature that the paper tried, unless one foreign solid stayed favoured. The figures are rev-vdW-DF2's. Its new cases are too few for a pass. Of 6 processes that grew the metal, it grew it in 3, but all of those are just old cases with one more dose. In 6 that grew an oxide or a nitride, it grew no metal, but nothing else either. For 7 precursors, its temperatures of decomposition were a mean 219 K from the published ones (42% of the absolute temperature; +162 K with its sign), or 120 K (23%; +40 K) if their carbon can become graphite, against 85 K for guessing their median. Many of the published ones are only upper bounds, and one is disputed. On the old cases, which are no test of the changes, it grew the metal in 19 of the 24 that did (RPBE in 4, and rev-vdW-DF2 in 2 if every adsorbate crowds every other), and wrongly in 3 of the 11 that didn't. It was off by 78 K (16%; +58 K) in 18 lowest reported temperatures of growth, against 47 K for guessing, and by 267 K (50%; +255 K) in 8 of decomposition, or 126 K (24%; +37 K) with graphite, against 86 K. Temperatures outside 50 to 650 °C count as those ends, and without graphite 9 of the 15 precursors didn't decompose below 650 °C. Most of the processes that grew the metal burn the ligands of Ru, Rh or Ir, and none confirms the model's growth from a chloride, or of a silicide or an aluminide. The model also missed our pass mark on published processes for Co, Cu, Ni, Pt, W and four nitrides, with no silicide or aluminide among them. They were listed beforehand, but the model was then changed after runs on closely related cycles, and a few weren't calculated. In rev-vdW-DF2 it grew the metal in 13 of 15 that did (7 if every adsorbate crowds every other, and 4 in RPBE), though two of those were only a Cu precursor's own decomposition. The count stayed at 13 until more of nitrogen's steps were added, which made it 14, but that came after these results had been seen, so the gain is no test. It grew the metal in just 2 of 12 more that had been set aside as poorer tests. It grew a conducting nitride in 2 of 10 that did, and only from 450 °C. Of 28 that gave an oxide, another nitride or nothing, it wrongly grew the conductor in 11 (4 with that crowding), and nothing in 14. With O₂ or O₃ as the only co-reactant, all 12 processes of Co, Cu, Ni and W really gave oxides, but it gave the metal in 7. It was off by a mean 122 K (23% of the absolute temperature; +89 K with its sign) in 11 lowest reported temperatures of growth, most of all on the nitrides, against 79 K for guessing their median. In 11 temperatures of decomposition, many only bounds and none on Cu or Ni, it was off by 264 K (51%; +264 K), or 135 K (26%; +84 K) with graphite, against 66 K. Those figures count as 650 °C the 2 that didn't grow below that, and the 7 that didn't decompose (1 with graphite)."], "members": [{"member": "Mo((CH3)3CN)2(N(CH3)2)2", "note": "None up to 923 K in RPBE. Perhaps lower in rev-vdW-DF2, r²SCAN+rVV10 and optB88-vdW. The precursor's carbon has no sink in the model's main runs, so any that stays shuts the face, and limits the growth by assumption. A lack of deposition by the precursor alone, or a window's upper end, is therefore no sign that it's stable. In the other limit, if its carbon can also become graphite with no barrier, which may be too easy, the precursor alone first goes on depositing at 550 °C in rev-vdW-DF2. Only bare C atoms and chains become graphite, so any other fragments can jam the face, and delay that by over 100 K. Near or below the simulated amounts of C*, DFT's layers rebuild the face or react, so their saturation is unsure, and a real face may go on reacting."}, {"member": "Mo((CH3)3CN)2Cl2", "note": "Perhaps lower in rev-vdW-DF2, r²SCAN+rVV10, optB88-vdW and RPBE. The precursor's carbon has no sink in the model's main runs, so any that stays shuts the face, and limits the growth by assumption. A lack of deposition by the precursor alone, or a window's upper end, is therefore no sign that it's stable. In the other limit, if its carbon can also become graphite with no barrier, which may be too easy, the precursor alone first goes on depositing at 625 °C in rev-vdW-DF2. Only bare C atoms and chains become graphite, so any other fragments can jam the face, and delay that by over 100 K."}, {"member": "Mo(C6H6)(CO)3", "note": "The precursor's carbon has no sink in the model's main runs, so any that stays shuts the face, and limits the growth by assumption. A lack of deposition by the precursor alone, or a window's upper end, is therefore no sign that it's stable. In the other limit, if its carbon can also become graphite with no barrier, which may be too easy, the precursor alone first goes on depositing at 225 °C in rev-vdW-DF2. Only bare C atoms and chains become graphite, so any other fragments can jam the face, and delay that by over 100 K.", "rev-vdW-DF2": 473.0, "r²SCAN+rVV10": 498.0, "optB88-vdW": 473.0, "RPBE": 373.0}, {"member": "Mo(C6H6)2", "note": "Perhaps lower in rev-vdW-DF2, r²SCAN+rVV10, optB88-vdW and RPBE. The precursor's carbon has no sink in the model's main runs, so any that stays shuts the face, and limits the growth by assumption. A lack of deposition by the precursor alone, or a window's upper end, is therefore no sign that it's stable. In the other limit, if its carbon can also become graphite with no barrier, which may be too easy, the precursor alone first goes on depositing at 150 °C in rev-vdW-DF2. Only bare C atoms and chains become graphite, so any other fragments can jam the face, and delay that by over 100 K."}, {"member": "Mo(CH2CHCH2)4", "note": "Perhaps lower in rev-vdW-DF2, r²SCAN+rVV10, optB88-vdW and RPBE. As the precursor lands, a ligand already lets go of much of its hold on the metal, so its binding includes that, and its first barriers aren't those of the whole molecule. Whether a search finds such a form is partly chance, and can make similar precursors' binding differ by over 2 eV. The precursor's carbon has no sink in the model's main runs, so any that stays shuts the face, and limits the growth by assumption. A lack of deposition by the precursor alone, or a window's upper end, is therefore no sign that it's stable. In the other limit, if its carbon can also become graphite with no barrier, which may be too easy, the precursor alone first goes on depositing at 225 °C in rev-vdW-DF2. Only bare C atoms and chains become graphite, so any other fragments can jam the face, and delay that by over 100 K."}, {"member": "Mo(CH2CHCH2)Cp(CO)2", "note": "Perhaps lower in rev-vdW-DF2, r²SCAN+rVV10, optB88-vdW and RPBE. As the precursor lands, a ligand already lets go of much of its hold on the metal, so its binding includes that, and its first barriers aren't those of the whole molecule. Whether a search finds such a form is partly chance, and can make similar precursors' binding differ by over 2 eV. The precursor's carbon has no sink in the model's main runs, so any that stays shuts the face, and limits the growth by assumption. A lack of deposition by the precursor alone, or a window's upper end, is therefore no sign that it's stable. In the other limit, if its carbon can also become graphite with no barrier, which may be too easy, the precursor alone first goes on depositing at 525 °C in rev-vdW-DF2. Only bare C atoms and chains become graphite, so any other fragments can jam the face, and delay that by over 100 K."}, {"member": "Mo(CH2CHCHCH2)3", "note": "Perhaps lower in rev-vdW-DF2, r²SCAN+rVV10, optB88-vdW and RPBE. As the precursor lands, a ligand already lets go of much of its hold on the metal, so its binding includes that, and its first barriers aren't those of the whole molecule. Whether a search finds such a form is partly chance, and can make similar precursors' binding differ by over 2 eV. The precursor's carbon has no sink in the model's main runs, so any that stays shuts the face, and limits the growth by assumption. A lack of deposition by the precursor alone, or a window's upper end, is therefore no sign that it's stable. In the other limit, if its carbon can also become graphite with no barrier, which may be too easy, the precursor alone first goes on depositing at 125 °C in rev-vdW-DF2. Only bare C atoms and chains become graphite, so any other fragments can jam the face, and delay that by over 100 K."}, {"member": "Mo(CO)6", "note": "The precursor's carbon has no sink in the model's main runs, so any that stays shuts the face, and limits the growth by assumption. A lack of deposition by the precursor alone, or a window's upper end, is therefore no sign that it's stable. In the other limit, if its carbon can also become graphite with no barrier, which may be too easy, the precursor alone first goes on depositing at 125 °C in rev-vdW-DF2. Only bare C atoms and chains become graphite, so any other fragments can jam the face, and delay that by over 100 K.", "rev-vdW-DF2": 473.0, "r²SCAN+rVV10": 523.0, "optB88-vdW": 448.0, "RPBE": 398.0}, {"member": "Mo(N(CH3)2)4", "note": "Perhaps lower in rev-vdW-DF2, r²SCAN+rVV10, optB88-vdW and RPBE. The precursor's carbon has no sink in the model's main runs, so any that stays shuts the face, and limits the growth by assumption. A lack of deposition by the precursor alone, or a window's upper end, is therefore no sign that it's stable. In the other limit, if its carbon can also become graphite with no barrier, which may be too easy, the precursor alone first goes on depositing at 525 °C in rev-vdW-DF2. Only bare C atoms and chains become graphite, so any other fragments can jam the face, and delay that by over 100 K. Near or below the simulated amounts of C*, DFT's layers rebuild the face or react, so their saturation is unsure, and a real face may go on reacting."}, {"member": "Mo(PhEt)2", "note": "None up to 923 K in RPBE. Perhaps lower in rev-vdW-DF2, r²SCAN+rVV10 and optB88-vdW. The precursor's carbon has no sink in the model's main runs, so any that stays shuts the face, and limits the growth by assumption. A lack of deposition by the precursor alone, or a window's upper end, is therefore no sign that it's stable. In the other limit, if its carbon can also become graphite with no barrier, which may be too easy, the precursor alone first goes on depositing at 200 °C in rev-vdW-DF2. Only bare C atoms and chains become graphite, so any other fragments can jam the face, and delay that by over 100 K."}, {"member": "Mo(PhMe)2", "note": "None up to 923 K in RPBE. Perhaps lower in rev-vdW-DF2, r²SCAN+rVV10 and optB88-vdW. The precursor's carbon has no sink in the model's main runs, so any that stays shuts the face, and limits the growth by assumption. A lack of deposition by the precursor alone, or a window's upper end, is therefore no sign that it's stable. In the other limit, if its carbon can also become graphite with no barrier, which may be too easy, the precursor alone first goes on depositing at 100 °C in rev-vdW-DF2. Only bare C atoms and chains become graphite, so any other fragments can jam the face, and delay that by over 100 K."}, {"member": "Mo(acac)3", "note": "Perhaps lower in RPBE. With shared crowding, 373 K. As the precursor lands, a ligand already lets go of much of its hold on the metal, so its binding includes that, and its first barriers aren't those of the whole molecule. Whether a search finds such a form is partly chance, and can make similar precursors' binding differ by over 2 eV. The precursor's carbon has no sink in the model's main runs, so any that stays shuts the face, and limits the growth by assumption. A lack of deposition by the precursor alone, or a window's upper end, is therefore no sign that it's stable. In the other limit, if its carbon can also become graphite with no barrier, which may be too easy, the precursor alone first goes on depositing at 625 °C in rev-vdW-DF2. Only bare C atoms and chains become graphite, so any other fragments can jam the face, and delay that by over 100 K.", "rev-vdW-DF2": 348.0, "r²SCAN+rVV10": 423.0, "optB88-vdW": 348.0}, {"member": "MoCp(CO)2(NO)", "note": "With shared crowding, 698 K. The precursor's carbon has no sink in the model's main runs, so any that stays shuts the face, and limits the growth by assumption. A lack of deposition by the precursor alone, or a window's upper end, is therefore no sign that it's stable. In the other limit, if its carbon can also become graphite with no barrier, which may be too easy, the precursor alone first goes on depositing at 575 °C in rev-vdW-DF2. Only bare C atoms and chains become graphite, so any other fragments can jam the face, and delay that by over 100 K.", "rev-vdW-DF2": 673.0, "r²SCAN+rVV10": 723.0, "optB88-vdW": 698.0, "RPBE": 648.0}, {"member": "MoCp2Cl2", "note": "Perhaps lower in rev-vdW-DF2, r²SCAN+rVV10, optB88-vdW and RPBE. As the precursor lands, a ligand already lets go of much of its hold on the metal, so its binding includes that, and its first barriers aren't those of the whole molecule. Whether a search finds such a form is partly chance, and can make similar precursors' binding differ by over 2 eV. The precursor's carbon has no sink in the model's main runs, so any that stays shuts the face, and limits the growth by assumption. A lack of deposition by the precursor alone, or a window's upper end, is therefore no sign that it's stable. In the other limit, if its carbon can also become graphite with no barrier, which may be too easy, the precursor alone first goes on depositing at 400 °C in rev-vdW-DF2. Only bare C atoms and chains become graphite, so any other fragments can jam the face, and delay that by over 100 K."}, {"member": "MoH2(EtCp)2", "note": "Perhaps lower in rev-vdW-DF2, r²SCAN+rVV10, optB88-vdW and RPBE. As the precursor lands, a ligand already lets go of much of its hold on the metal, so its binding includes that, and its first barriers aren't those of the whole molecule. Whether a search finds such a form is partly chance, and can make similar precursors' binding differ by over 2 eV. The precursor's carbon has no sink in the model's main runs, so any that stays shuts the face, and limits the growth by assumption. A lack of deposition by the precursor alone, or a window's upper end, is therefore no sign that it's stable. In the other limit, if its carbon can also become graphite with no barrier, which may be too easy, the precursor alone first goes on depositing at 200 °C in rev-vdW-DF2. Only bare C atoms and chains become graphite, so any other fragments can jam the face, and delay that by over 100 K."}, {"member": "MoH2Cp2", "note": "Perhaps lower in rev-vdW-DF2, r²SCAN+rVV10, optB88-vdW and RPBE. As the precursor lands, a ligand already lets go of much of its hold on the metal, so its binding includes that, and its first barriers aren't those of the whole molecule. Whether a search finds such a form is partly chance, and can make similar precursors' binding differ by over 2 eV. The precursor's carbon has no sink in the model's main runs, so any that stays shuts the face, and limits the growth by assumption. A lack of deposition by the precursor alone, or a window's upper end, is therefore no sign that it's stable. In the other limit, if its carbon can also become graphite with no barrier, which may be too easy, the precursor alone first goes on depositing at 75 °C in rev-vdW-DF2. Only bare C atoms and chains become graphite, so any other fragments can jam the face, and delay that by over 100 K."}, {"member": "MoHCp(CO)3", "note": "With shared crowding, 473 K. The precursor's carbon has no sink in the model's main runs, so any that stays shuts the face, and limits the growth by assumption. A lack of deposition by the precursor alone, or a window's upper end, is therefore no sign that it's stable. In the other limit, if its carbon can also become graphite with no barrier, which may be too easy, the precursor alone first goes on depositing at 250 °C in rev-vdW-DF2. Only bare C atoms and chains become graphite, so any other fragments can jam the face, and delay that by over 100 K.", "rev-vdW-DF2": 523.0, "r²SCAN+rVV10": 548.0, "optB88-vdW": 498.0, "RPBE": 448.0}, {"member": "MoO2(acac)2", "note": "Perhaps lower in rev-vdW-DF2, r²SCAN+rVV10, optB88-vdW and RPBE. The precursor's carbon has no sink in the model's main runs, so any that stays shuts the face, and limits the growth by assumption. A lack of deposition by the precursor alone, or a window's upper end, is therefore no sign that it's stable. In the other limit, if its carbon can also become graphite with no barrier, which may be too easy, the precursor alone first goes on depositing at 625 °C in rev-vdW-DF2. Only bare C atoms and chains become graphite, so any other fragments can jam the face, and delay that by over 100 K."}]}, {"quantity": "the lowest temperature at which the precursor by itself goes on depositing if its carbon can also become graphite with no barrier, in K", "methods_and_checks": ["Our own mean-field simulations of thermal ALD on one face of the film, every 25 °C from 50 to 650 °C, with rate constants from plane-wave DFT: rev-vdW-DF2's structures and vibrations, and each functional's single points. Doses are 10 Pa of the precursor for 2 s and 100 Pa of each co-reactant for 10 s. optB88-vdW is close kin to rev-vdW-DF2, and RPBE has no dispersion, which can give a molecule a false barrier to landing. The model has only the film's own surface and buries free carbon only where a quantity says so, so it can miss the decomposition that ends a real window. It assumes that by-products never return, so that an uphill cycle can run, that a dose of Si or B limits itself, and that just one layer of a compound film can react in a cycle, and mixes freely. It also assumes that H and a co-reactant's own species don't crowd the precursor's, though in DFT's layers they do. Many windows rest on that, so a note gives rev-vdW-DF2's value with shared crowding where it differs. Each cycle has its own list of steps, whose choice can change a carbon-bearing precursor's growth hundreds of times, and decide whether there is any. A full layer can jam, since a step's products need their whole size in it, which can give a false lack of growth. Growth can be very sensitive to those sizes: making one residue 7% smaller cut one cycle's a hundredfold, and giving fragments that differ only in H their own sizes, in place of one, moved some onsets by over 200 K, in several functionals alike. Growth counts as the film's where it's near its composition, the precursor doesn't go on depositing with its residues, and no one foreign solid stays favoured, with over one atom a nm² of its foreign elements on the face, through all the doses (in unlimited growth, the precursor's) of the last cycle, or of most of the last ones where they swing. One usually is after some dose, so a real film may be impure. Growth doesn't count as self-limited where a longer dose of the precursor, or of a co-reactant with Al or Zn, was found to raise the deposit steeply, to several layers. All four functionals put every checked deposition from a halide, a carbonyl or RuO4 too far uphill, by about half of its enthalpy's mean size, so a lack of growth, or etching, may be false even where they agree. This model missed our pass mark against published processes (70% of each outcome right, and temperatures within 50 K, better than guessing their median and 75% in order). So did an earlier version, whose cases guided its changes. It ran at its own doses, on flat faces, and is fitted to no case, but wasn't built blind to any. Growth counted, self-limited or not, at any temperature that the paper tried, unless one foreign solid stayed favoured. The figures are rev-vdW-DF2's. Its new cases are too few for a pass. Of 6 processes that grew the metal, it grew it in 3, but all of those are just old cases with one more dose. In 6 that grew an oxide or a nitride, it grew no metal, but nothing else either. For 7 precursors, its temperatures of decomposition were a mean 219 K from the published ones (42% of the absolute temperature; +162 K with its sign), or 120 K (23%; +40 K) if their carbon can become graphite, against 85 K for guessing their median. Many of the published ones are only upper bounds, and one is disputed. On the old cases, which are no test of the changes, it grew the metal in 19 of the 24 that did (RPBE in 4, and rev-vdW-DF2 in 2 if every adsorbate crowds every other), and wrongly in 3 of the 11 that didn't. It was off by 78 K (16%; +58 K) in 18 lowest reported temperatures of growth, against 47 K for guessing, and by 267 K (50%; +255 K) in 8 of decomposition, or 126 K (24%; +37 K) with graphite, against 86 K. Temperatures outside 50 to 650 °C count as those ends, and without graphite 9 of the 15 precursors didn't decompose below 650 °C. Most of the processes that grew the metal burn the ligands of Ru, Rh or Ir, and none confirms the model's growth from a chloride, or of a silicide or an aluminide. The model also missed our pass mark on published processes for Co, Cu, Ni, Pt, W and four nitrides, with no silicide or aluminide among them. They were listed beforehand, but the model was then changed after runs on closely related cycles, and a few weren't calculated. In rev-vdW-DF2 it grew the metal in 13 of 15 that did (7 if every adsorbate crowds every other, and 4 in RPBE), though two of those were only a Cu precursor's own decomposition. The count stayed at 13 until more of nitrogen's steps were added, which made it 14, but that came after these results had been seen, so the gain is no test. It grew the metal in just 2 of 12 more that had been set aside as poorer tests. It grew a conducting nitride in 2 of 10 that did, and only from 450 °C. Of 28 that gave an oxide, another nitride or nothing, it wrongly grew the conductor in 11 (4 with that crowding), and nothing in 14. With O₂ or O₃ as the only co-reactant, all 12 processes of Co, Cu, Ni and W really gave oxides, but it gave the metal in 7. It was off by a mean 122 K (23% of the absolute temperature; +89 K with its sign) in 11 lowest reported temperatures of growth, most of all on the nitrides, against 79 K for guessing their median. In 11 temperatures of decomposition, many only bounds and none on Cu or Ni, it was off by 264 K (51%; +264 K), or 135 K (26%; +84 K) with graphite, against 66 K. Those figures count as 650 °C the 2 that didn't grow below that, and the 7 that didn't decompose (1 with graphite)."], "members": [{"member": "Mo((CH3)3CN)2(N(CH3)2)2", "note": "No temperature can be given in RPBE. The precursor's carbon has no sink in the model's main runs, so any that stays shuts the face, and limits the growth by assumption. A lack of deposition by the precursor alone, or a window's upper end, is therefore no sign that it's stable. In the other limit, if its carbon can also become graphite with no barrier, which may be too easy, the precursor alone first goes on depositing at 550 °C in rev-vdW-DF2. Only bare C atoms and chains become graphite, so any other fragments can jam the face, and delay that by over 100 K. Near or below the simulated amounts of C*, DFT's layers rebuild the face or react, so their saturation is unsure, and a real face may go on reacting.", "rev-vdW-DF2": 823.0, "r²SCAN+rVV10": 873.0, "optB88-vdW": 823.0}, {"member": "Mo((CH3)3CN)2Cl2", "note": "No temperature can be given in RPBE. With shared crowding, none. The precursor's carbon has no sink in the model's main runs, so any that stays shuts the face, and limits the growth by assumption. A lack of deposition by the precursor alone, or a window's upper end, is therefore no sign that it's stable. In the other limit, if its carbon can also become graphite with no barrier, which may be too easy, the precursor alone first goes on depositing at 625 °C in rev-vdW-DF2. Only bare C atoms and chains become graphite, so any other fragments can jam the face, and delay that by over 100 K.", "rev-vdW-DF2": 898.0, "r²SCAN+rVV10": 873.0, "optB88-vdW": 898.0}, {"member": "Mo(C6H6)(CO)3", "note": "The precursor's carbon has no sink in the model's main runs, so any that stays shuts the face, and limits the growth by assumption. A lack of deposition by the precursor alone, or a window's upper end, is therefore no sign that it's stable. In the other limit, if its carbon can also become graphite with no barrier, which may be too easy, the precursor alone first goes on depositing at 225 °C in rev-vdW-DF2. Only bare C atoms and chains become graphite, so any other fragments can jam the face, and delay that by over 100 K.", "rev-vdW-DF2": 498.0, "r²SCAN+rVV10": 523.0, "optB88-vdW": 498.0, "RPBE": 373.0}, {"member": "Mo(C6H6)2", "note": "Perhaps lower in RPBE. The precursor's carbon has no sink in the model's main runs, so any that stays shuts the face, and limits the growth by assumption. A lack of deposition by the precursor alone, or a window's upper end, is therefore no sign that it's stable. In the other limit, if its carbon can also become graphite with no barrier, which may be too easy, the precursor alone first goes on depositing at 150 °C in rev-vdW-DF2. Only bare C atoms and chains become graphite, so any other fragments can jam the face, and delay that by over 100 K.", "rev-vdW-DF2": 423.0, "r²SCAN+rVV10": 423.0, "optB88-vdW": 423.0}, {"member": "Mo(CH2CHCH2)4", "note": "As the precursor lands, a ligand already lets go of much of its hold on the metal, so its binding includes that, and its first barriers aren't those of the whole molecule. Whether a search finds such a form is partly chance, and can make similar precursors' binding differ by over 2 eV. The precursor's carbon has no sink in the model's main runs, so any that stays shuts the face, and limits the growth by assumption. A lack of deposition by the precursor alone, or a window's upper end, is therefore no sign that it's stable. In the other limit, if its carbon can also become graphite with no barrier, which may be too easy, the precursor alone first goes on depositing at 225 °C in rev-vdW-DF2. Only bare C atoms and chains become graphite, so any other fragments can jam the face, and delay that by over 100 K.", "rev-vdW-DF2": 498.0, "r²SCAN+rVV10": 523.0, "optB88-vdW": 448.0, "RPBE": 448.0}, {"member": "Mo(CH2CHCH2)Cp(CO)2", "note": "With shared crowding, 748 K. As the precursor lands, a ligand already lets go of much of its hold on the metal, so its binding includes that, and its first barriers aren't those of the whole molecule. Whether a search finds such a form is partly chance, and can make similar precursors' binding differ by over 2 eV. The precursor's carbon has no sink in the model's main runs, so any that stays shuts the face, and limits the growth by assumption. A lack of deposition by the precursor alone, or a window's upper end, is therefore no sign that it's stable. In the other limit, if its carbon can also become graphite with no barrier, which may be too easy, the precursor alone first goes on depositing at 525 °C in rev-vdW-DF2. Only bare C atoms and chains become graphite, so any other fragments can jam the face, and delay that by over 100 K.", "rev-vdW-DF2": 798.0, "r²SCAN+rVV10": 873.0, "optB88-vdW": 823.0}, {"member": "Mo(CH2CHCHCH2)3", "note": "As the precursor lands, a ligand already lets go of much of its hold on the metal, so its binding includes that, and its first barriers aren't those of the whole molecule. Whether a search finds such a form is partly chance, and can make similar precursors' binding differ by over 2 eV. The precursor's carbon has no sink in the model's main runs, so any that stays shuts the face, and limits the growth by assumption. A lack of deposition by the precursor alone, or a window's upper end, is therefore no sign that it's stable. In the other limit, if its carbon can also become graphite with no barrier, which may be too easy, the precursor alone first goes on depositing at 125 °C in rev-vdW-DF2. Only bare C atoms and chains become graphite, so any other fragments can jam the face, and delay that by over 100 K.", "rev-vdW-DF2": 398.0, "r²SCAN+rVV10": 423.0, "optB88-vdW": 348.0, "RPBE": 348.0}, {"member": "Mo(CO)6", "note": "Perhaps lower in RPBE. The precursor's carbon has no sink in the model's main runs, so any that stays shuts the face, and limits the growth by assumption. A lack of deposition by the precursor alone, or a window's upper end, is therefore no sign that it's stable. In the other limit, if its carbon can also become graphite with no barrier, which may be too easy, the precursor alone first goes on depositing at 125 °C in rev-vdW-DF2. Only bare C atoms and chains become graphite, so any other fragments can jam the face, and delay that by over 100 K.", "rev-vdW-DF2": 398.0, "r²SCAN+rVV10": 423.0, "optB88-vdW": 398.0}, {"member": "Mo(N(CH3)2)4", "note": "No temperature can be given in RPBE. The precursor's carbon has no sink in the model's main runs, so any that stays shuts the face, and limits the growth by assumption. A lack of deposition by the precursor alone, or a window's upper end, is therefore no sign that it's stable. In the other limit, if its carbon can also become graphite with no barrier, which may be too easy, the precursor alone first goes on depositing at 525 °C in rev-vdW-DF2. Only bare C atoms and chains become graphite, so any other fragments can jam the face, and delay that by over 100 K. Near or below the simulated amounts of C*, DFT's layers rebuild the face or react, so their saturation is unsure, and a real face may go on reacting.", "rev-vdW-DF2": 798.0, "r²SCAN+rVV10": 848.0, "optB88-vdW": 798.0}, {"member": "Mo(PhEt)2", "note": "No temperature can be given in RPBE. The precursor's carbon has no sink in the model's main runs, so any that stays shuts the face, and limits the growth by assumption. A lack of deposition by the precursor alone, or a window's upper end, is therefore no sign that it's stable. In the other limit, if its carbon can also become graphite with no barrier, which may be too easy, the precursor alone first goes on depositing at 200 °C in rev-vdW-DF2. Only bare C atoms and chains become graphite, so any other fragments can jam the face, and delay that by over 100 K.", "rev-vdW-DF2": 473.0, "r²SCAN+rVV10": 523.0, "optB88-vdW": 473.0}, {"member": "Mo(PhMe)2", "note": "No temperature can be given in RPBE. The precursor's carbon has no sink in the model's main runs, so any that stays shuts the face, and limits the growth by assumption. A lack of deposition by the precursor alone, or a window's upper end, is therefore no sign that it's stable. In the other limit, if its carbon can also become graphite with no barrier, which may be too easy, the precursor alone first goes on depositing at 100 °C in rev-vdW-DF2. Only bare C atoms and chains become graphite, so any other fragments can jam the face, and delay that by over 100 K.", "rev-vdW-DF2": 373.0, "r²SCAN+rVV10": 373.0, "optB88-vdW": 373.0}, {"member": "Mo(acac)3", "note": "No temperature can be given in r²SCAN+rVV10 and RPBE. As the precursor lands, a ligand already lets go of much of its hold on the metal, so its binding includes that, and its first barriers aren't those of the whole molecule. Whether a search finds such a form is partly chance, and can make similar precursors' binding differ by over 2 eV. The precursor's carbon has no sink in the model's main runs, so any that stays shuts the face, and limits the growth by assumption. A lack of deposition by the precursor alone, or a window's upper end, is therefore no sign that it's stable. In the other limit, if its carbon can also become graphite with no barrier, which may be too easy, the precursor alone first goes on depositing at 625 °C in rev-vdW-DF2. Only bare C atoms and chains become graphite, so any other fragments can jam the face, and delay that by over 100 K.", "rev-vdW-DF2": 898.0, "optB88-vdW": 898.0}, {"member": "MoCp(CO)2(NO)", "note": "The precursor's carbon has no sink in the model's main runs, so any that stays shuts the face, and limits the growth by assumption. A lack of deposition by the precursor alone, or a window's upper end, is therefore no sign that it's stable. In the other limit, if its carbon can also become graphite with no barrier, which may be too easy, the precursor alone first goes on depositing at 575 °C in rev-vdW-DF2. Only bare C atoms and chains become graphite, so any other fragments can jam the face, and delay that by over 100 K.", "rev-vdW-DF2": 848.0, "r²SCAN+rVV10": 923.0, "optB88-vdW": 823.0, "RPBE": 873.0}, {"member": "MoCp2Cl2", "note": "As the precursor lands, a ligand already lets go of much of its hold on the metal, so its binding includes that, and its first barriers aren't those of the whole molecule. Whether a search finds such a form is partly chance, and can make similar precursors' binding differ by over 2 eV. The precursor's carbon has no sink in the model's main runs, so any that stays shuts the face, and limits the growth by assumption. A lack of deposition by the precursor alone, or a window's upper end, is therefore no sign that it's stable. In the other limit, if its carbon can also become graphite with no barrier, which may be too easy, the precursor alone first goes on depositing at 400 °C in rev-vdW-DF2. Only bare C atoms and chains become graphite, so any other fragments can jam the face, and delay that by over 100 K.", "rev-vdW-DF2": 673.0, "r²SCAN+rVV10": 548.0, "optB88-vdW": 673.0, "RPBE": 698.0}, {"member": "MoH2(EtCp)2", "note": "As the precursor lands, a ligand already lets go of much of its hold on the metal, so its binding includes that, and its first barriers aren't those of the whole molecule. Whether a search finds such a form is partly chance, and can make similar precursors' binding differ by over 2 eV. The precursor's carbon has no sink in the model's main runs, so any that stays shuts the face, and limits the growth by assumption. A lack of deposition by the precursor alone, or a window's upper end, is therefore no sign that it's stable. In the other limit, if its carbon can also become graphite with no barrier, which may be too easy, the precursor alone first goes on depositing at 200 °C in rev-vdW-DF2. Only bare C atoms and chains become graphite, so any other fragments can jam the face, and delay that by over 100 K.", "rev-vdW-DF2": 473.0, "r²SCAN+rVV10": 498.0, "optB88-vdW": 473.0, "RPBE": 423.0}, {"member": "MoH2Cp2", "note": "With shared crowding, 473 K. As the precursor lands, a ligand already lets go of much of its hold on the metal, so its binding includes that, and its first barriers aren't those of the whole molecule. Whether a search finds such a form is partly chance, and can make similar precursors' binding differ by over 2 eV. The precursor's carbon has no sink in the model's main runs, so any that stays shuts the face, and limits the growth by assumption. A lack of deposition by the precursor alone, or a window's upper end, is therefore no sign that it's stable. In the other limit, if its carbon can also become graphite with no barrier, which may be too easy, the precursor alone first goes on depositing at 75 °C in rev-vdW-DF2. Only bare C atoms and chains become graphite, so any other fragments can jam the face, and delay that by over 100 K.", "rev-vdW-DF2": 348.0, "r²SCAN+rVV10": 373.0, "optB88-vdW": 448.0, "RPBE": 373.0}, {"member": "MoHCp(CO)3", "note": "With shared crowding, 473 K. The precursor's carbon has no sink in the model's main runs, so any that stays shuts the face, and limits the growth by assumption. A lack of deposition by the precursor alone, or a window's upper end, is therefore no sign that it's stable. In the other limit, if its carbon can also become graphite with no barrier, which may be too easy, the precursor alone first goes on depositing at 250 °C in rev-vdW-DF2. Only bare C atoms and chains become graphite, so any other fragments can jam the face, and delay that by over 100 K.", "rev-vdW-DF2": 523.0, "r²SCAN+rVV10": 548.0, "optB88-vdW": 498.0, "RPBE": 423.0}, {"member": "MoO2(acac)2", "note": "No temperature can be given in r²SCAN+rVV10 and RPBE. The precursor's carbon has no sink in the model's main runs, so any that stays shuts the face, and limits the growth by assumption. A lack of deposition by the precursor alone, or a window's upper end, is therefore no sign that it's stable. In the other limit, if its carbon can also become graphite with no barrier, which may be too easy, the precursor alone first goes on depositing at 625 °C in rev-vdW-DF2. Only bare C atoms and chains become graphite, so any other fragments can jam the face, and delay that by over 100 K.", "rev-vdW-DF2": 898.0, "optB88-vdW": 898.0}]}, {"quantity": "the width of the film's window of self-limited growth up to 400 °C, in K (25 for each temperature in it)", "methods_and_checks": ["Our own mean-field simulations of thermal ALD on one face of the film, every 25 °C from 50 to 650 °C, with rate constants from plane-wave DFT: rev-vdW-DF2's structures and vibrations, and each functional's single points. Doses are 10 Pa of the precursor for 2 s and 100 Pa of each co-reactant for 10 s. optB88-vdW is close kin to rev-vdW-DF2, and RPBE has no dispersion, which can give a molecule a false barrier to landing. The model has only the film's own surface and buries free carbon only where a quantity says so, so it can miss the decomposition that ends a real window. It assumes that by-products never return, so that an uphill cycle can run, that a dose of Si or B limits itself, and that just one layer of a compound film can react in a cycle, and mixes freely. It also assumes that H and a co-reactant's own species don't crowd the precursor's, though in DFT's layers they do. Many windows rest on that, so a note gives rev-vdW-DF2's value with shared crowding where it differs. Each cycle has its own list of steps, whose choice can change a carbon-bearing precursor's growth hundreds of times, and decide whether there is any. A full layer can jam, since a step's products need their whole size in it, which can give a false lack of growth. Growth can be very sensitive to those sizes: making one residue 7% smaller cut one cycle's a hundredfold, and giving fragments that differ only in H their own sizes, in place of one, moved some onsets by over 200 K, in several functionals alike. Growth counts as the film's where it's near its composition, the precursor doesn't go on depositing with its residues, and no one foreign solid stays favoured, with over one atom a nm² of its foreign elements on the face, through all the doses (in unlimited growth, the precursor's) of the last cycle, or of most of the last ones where they swing. One usually is after some dose, so a real film may be impure. Growth doesn't count as self-limited where a longer dose of the precursor, or of a co-reactant with Al or Zn, was found to raise the deposit steeply, to several layers. All four functionals put every checked deposition from a halide, a carbonyl or RuO4 too far uphill, by about half of its enthalpy's mean size, so a lack of growth, or etching, may be false even where they agree. This model missed our pass mark against published processes (70% of each outcome right, and temperatures within 50 K, better than guessing their median and 75% in order). So did an earlier version, whose cases guided its changes. It ran at its own doses, on flat faces, and is fitted to no case, but wasn't built blind to any. Growth counted, self-limited or not, at any temperature that the paper tried, unless one foreign solid stayed favoured. The figures are rev-vdW-DF2's. Its new cases are too few for a pass. Of 6 processes that grew the metal, it grew it in 3, but all of those are just old cases with one more dose. In 6 that grew an oxide or a nitride, it grew no metal, but nothing else either. For 7 precursors, its temperatures of decomposition were a mean 219 K from the published ones (42% of the absolute temperature; +162 K with its sign), or 120 K (23%; +40 K) if their carbon can become graphite, against 85 K for guessing their median. Many of the published ones are only upper bounds, and one is disputed. On the old cases, which are no test of the changes, it grew the metal in 19 of the 24 that did (RPBE in 4, and rev-vdW-DF2 in 2 if every adsorbate crowds every other), and wrongly in 3 of the 11 that didn't. It was off by 78 K (16%; +58 K) in 18 lowest reported temperatures of growth, against 47 K for guessing, and by 267 K (50%; +255 K) in 8 of decomposition, or 126 K (24%; +37 K) with graphite, against 86 K. Temperatures outside 50 to 650 °C count as those ends, and without graphite 9 of the 15 precursors didn't decompose below 650 °C. Most of the processes that grew the metal burn the ligands of Ru, Rh or Ir, and none confirms the model's growth from a chloride, or of a silicide or an aluminide. The model also missed our pass mark on published processes for Co, Cu, Ni, Pt, W and four nitrides, with no silicide or aluminide among them. They were listed beforehand, but the model was then changed after runs on closely related cycles, and a few weren't calculated. In rev-vdW-DF2 it grew the metal in 13 of 15 that did (7 if every adsorbate crowds every other, and 4 in RPBE), though two of those were only a Cu precursor's own decomposition. The count stayed at 13 until more of nitrogen's steps were added, which made it 14, but that came after these results had been seen, so the gain is no test. It grew the metal in just 2 of 12 more that had been set aside as poorer tests. It grew a conducting nitride in 2 of 10 that did, and only from 450 °C. Of 28 that gave an oxide, another nitride or nothing, it wrongly grew the conductor in 11 (4 with that crowding), and nothing in 14. With O₂ or O₃ as the only co-reactant, all 12 processes of Co, Cu, Ni and W really gave oxides, but it gave the metal in 7. It was off by a mean 122 K (23% of the absolute temperature; +89 K with its sign) in 11 lowest reported temperatures of growth, most of all on the nitrides, against 79 K for guessing their median. In 11 temperatures of decomposition, many only bounds and none on Cu or Ni, it was off by 264 K (51%; +264 K), or 135 K (26%; +84 K) with graphite, against 66 K. Those figures count as 650 °C the 2 that didn't grow below that, and the 7 that didn't decompose (1 with graphite)."], "members": [{"member": "Mo((CH3)3CN)2(N(CH3)2)2", "note": "The precursor's carbon has no sink in the model's main runs, so any that stays shuts the face, and limits the growth by assumption. A lack of deposition by the precursor alone, or a window's upper end, is therefore no sign that it's stable. In the other limit, if its carbon can also become graphite with no barrier, which may be too easy, the precursor alone first goes on depositing at 550 °C in rev-vdW-DF2. Only bare C atoms and chains become graphite, so any other fragments can jam the face, and delay that by over 100 K. Near or below the simulated amounts of C*, DFT's layers rebuild the face or react, so their saturation is unsure, and a real face may go on reacting.", "rev-vdW-DF2": 0.0, "r²SCAN+rVV10": 0.0, "optB88-vdW": 0.0, "RPBE": 0.0}, {"member": "Mo((CH3)3CN)2Cl2", "note": "The precursor's carbon has no sink in the model's main runs, so any that stays shuts the face, and limits the growth by assumption. A lack of deposition by the precursor alone, or a window's upper end, is therefore no sign that it's stable. In the other limit, if its carbon can also become graphite with no barrier, which may be too easy, the precursor alone first goes on depositing at 625 °C in rev-vdW-DF2. Only bare C atoms and chains become graphite, so any other fragments can jam the face, and delay that by over 100 K.", "rev-vdW-DF2": 0.0, "r²SCAN+rVV10": 0.0, "optB88-vdW": 0.0, "RPBE": 0.0}, {"member": "Mo(C6H6)(CO)3", "note": "The precursor's carbon has no sink in the model's main runs, so any that stays shuts the face, and limits the growth by assumption. A lack of deposition by the precursor alone, or a window's upper end, is therefore no sign that it's stable. In the other limit, if its carbon can also become graphite with no barrier, which may be too easy, the precursor alone first goes on depositing at 225 °C in rev-vdW-DF2. Only bare C atoms and chains become graphite, so any other fragments can jam the face, and delay that by over 100 K. Growth counts as self-limited at 425 to 450 °C in optB88-vdW; 200 to 325 and 425 °C in RPBE, though it's unlimited at a lower temperature. Only thresholds tell the two apart, so it may still rise in step with the dose.", "rev-vdW-DF2": 0.0, "r²SCAN+rVV10": 0.0, "optB88-vdW": 0.0, "RPBE": 0.0}, {"member": "Mo(C6H6)2", "note": "The precursor's carbon has no sink in the model's main runs, so any that stays shuts the face, and limits the growth by assumption. A lack of deposition by the precursor alone, or a window's upper end, is therefore no sign that it's stable. In the other limit, if its carbon can also become graphite with no barrier, which may be too easy, the precursor alone first goes on depositing at 150 °C in rev-vdW-DF2. Only bare C atoms and chains become graphite, so any other fragments can jam the face, and delay that by over 100 K. ", "rev-vdW-DF2": 0.0, "r²SCAN+rVV10": 0.0, "optB88-vdW": 0.0, "RPBE": 0.0}, {"member": "Mo(CH2CHCH2)4", "note": "As the precursor lands, a ligand already lets go of much of its hold on the metal, so its binding includes that, and its first barriers aren't those of the whole molecule. Whether a search finds such a form is partly chance, and can make similar precursors' binding differ by over 2 eV. The precursor's carbon has no sink in the model's main runs, so any that stays shuts the face, and limits the growth by assumption. A lack of deposition by the precursor alone, or a window's upper end, is therefore no sign that it's stable. In the other limit, if its carbon can also become graphite with no barrier, which may be too easy, the precursor alone first goes on depositing at 225 °C in rev-vdW-DF2. Only bare C atoms and chains become graphite, so any other fragments can jam the face, and delay that by over 100 K.", "rev-vdW-DF2": 0.0, "r²SCAN+rVV10": 0.0, "optB88-vdW": 0.0, "RPBE": 0.0}, {"member": "Mo(CH2CHCH2)Cp(CO)2", "note": "As the precursor lands, a ligand already lets go of much of its hold on the metal, so its binding includes that, and its first barriers aren't those of the whole molecule. Whether a search finds such a form is partly chance, and can make similar precursors' binding differ by over 2 eV. The precursor's carbon has no sink in the model's main runs, so any that stays shuts the face, and limits the growth by assumption. A lack of deposition by the precursor alone, or a window's upper end, is therefore no sign that it's stable. In the other limit, if its carbon can also become graphite with no barrier, which may be too easy, the precursor alone first goes on depositing at 525 °C in rev-vdW-DF2. Only bare C atoms and chains become graphite, so any other fragments can jam the face, and delay that by over 100 K.", "rev-vdW-DF2": 0.0, "r²SCAN+rVV10": 0.0, "optB88-vdW": 0.0, "RPBE": 0.0}, {"member": "Mo(CH2CHCHCH2)3", "note": "As the precursor lands, a ligand already lets go of much of its hold on the metal, so its binding includes that, and its first barriers aren't those of the whole molecule. Whether a search finds such a form is partly chance, and can make similar precursors' binding differ by over 2 eV. The precursor's carbon has no sink in the model's main runs, so any that stays shuts the face, and limits the growth by assumption. A lack of deposition by the precursor alone, or a window's upper end, is therefore no sign that it's stable. In the other limit, if its carbon can also become graphite with no barrier, which may be too easy, the precursor alone first goes on depositing at 125 °C in rev-vdW-DF2. Only bare C atoms and chains become graphite, so any other fragments can jam the face, and delay that by over 100 K.", "rev-vdW-DF2": 0.0, "r²SCAN+rVV10": 0.0, "optB88-vdW": 0.0, "RPBE": 0.0}, {"member": "Mo(CO)6", "note": "The precursor's carbon has no sink in the model's main runs, so any that stays shuts the face, and limits the growth by assumption. A lack of deposition by the precursor alone, or a window's upper end, is therefore no sign that it's stable. In the other limit, if its carbon can also become graphite with no barrier, which may be too easy, the precursor alone first goes on depositing at 125 °C in rev-vdW-DF2. Only bare C atoms and chains become graphite, so any other fragments can jam the face, and delay that by over 100 K.", "rev-vdW-DF2": 0.0, "r²SCAN+rVV10": 0.0, "optB88-vdW": 0.0, "RPBE": 0.0}, {"member": "Mo(N(CH3)2)4", "note": "The precursor's carbon has no sink in the model's main runs, so any that stays shuts the face, and limits the growth by assumption. A lack of deposition by the precursor alone, or a window's upper end, is therefore no sign that it's stable. In the other limit, if its carbon can also become graphite with no barrier, which may be too easy, the precursor alone first goes on depositing at 525 °C in rev-vdW-DF2. Only bare C atoms and chains become graphite, so any other fragments can jam the face, and delay that by over 100 K. Near or below the simulated amounts of C*, DFT's layers rebuild the face or react, so their saturation is unsure, and a real face may go on reacting.", "rev-vdW-DF2": 0.0, "r²SCAN+rVV10": 0.0, "optB88-vdW": 0.0, "RPBE": 0.0}, {"member": "Mo(PF3)6", "rev-vdW-DF2": 0.0, "r²SCAN+rVV10": 0.0, "optB88-vdW": 0.0, "RPBE": 0.0}, {"member": "Mo(PhEt)2", "note": "The precursor's carbon has no sink in the model's main runs, so any that stays shuts the face, and limits the growth by assumption. A lack of deposition by the precursor alone, or a window's upper end, is therefore no sign that it's stable. In the other limit, if its carbon can also become graphite with no barrier, which may be too easy, the precursor alone first goes on depositing at 200 °C in rev-vdW-DF2. Only bare C atoms and chains become graphite, so any other fragments can jam the face, and delay that by over 100 K.", "rev-vdW-DF2": 0.0, "r²SCAN+rVV10": 0.0, "optB88-vdW": 0.0, "RPBE": 0.0}, {"member": "Mo(PhMe)2", "note": "The precursor's carbon has no sink in the model's main runs, so any that stays shuts the face, and limits the growth by assumption. A lack of deposition by the precursor alone, or a window's upper end, is therefore no sign that it's stable. In the other limit, if its carbon can also become graphite with no barrier, which may be too easy, the precursor alone first goes on depositing at 100 °C in rev-vdW-DF2. Only bare C atoms and chains become graphite, so any other fragments can jam the face, and delay that by over 100 K.", "rev-vdW-DF2": 0.0, "r²SCAN+rVV10": 0.0, "optB88-vdW": 0.0, "RPBE": 0.0}, {"member": "Mo(acac)3", "note": "As the precursor lands, a ligand already lets go of much of its hold on the metal, so its binding includes that, and its first barriers aren't those of the whole molecule. Whether a search finds such a form is partly chance, and can make similar precursors' binding differ by over 2 eV. The precursor's carbon has no sink in the model's main runs, so any that stays shuts the face, and limits the growth by assumption. A lack of deposition by the precursor alone, or a window's upper end, is therefore no sign that it's stable. In the other limit, if its carbon can also become graphite with no barrier, which may be too easy, the precursor alone first goes on depositing at 625 °C in rev-vdW-DF2. Only bare C atoms and chains become graphite, so any other fragments can jam the face, and delay that by over 100 K.", "rev-vdW-DF2": 0.0, "r²SCAN+rVV10": 0.0, "optB88-vdW": 0.0, "RPBE": 0.0}, {"member": "MoBr4", "note": "Up to 400 °C the film is etched as MoBr3 in only some functionals (375 to 400 °C in RPBE), so that may be their error. At 375 °C that gas's vapour pressure is about 1e-4 Pa in rev-vdW-DF2, 1e-6 Pa in r²SCAN+rVV10, 1e-5 Pa in optB88-vdW and 1e7 Pa in RPBE.", "rev-vdW-DF2": 0.0, "r²SCAN+rVV10": 0.0, "optB88-vdW": 0.0, "RPBE": 0.0}, {"member": "MoCl4", "note": "Up to 400 °C the film is etched as MoCl3 in only some functionals (375 to 400 °C in RPBE), so that may be their error. At 375 °C that gas's vapour pressure is about 1e-4 Pa in rev-vdW-DF2, 1e-5 Pa in r²SCAN+rVV10, 1e-5 Pa in optB88-vdW and 1e8 Pa in RPBE.", "rev-vdW-DF2": 0.0, "r²SCAN+rVV10": 0.0, "optB88-vdW": 0.0, "RPBE": 0.0}, {"member": "MoCl5", "note": "MoCl4 leaves as fast as its vapour pressure in the model allows at 50 °C in optB88-vdW. That rate is an upper bound, and the pressure can be several powers of ten off, so any etching, onset or end of growth there is unsure. Up to 400 °C the film is etched as MoCl4 in only some functionals (400 °C in RPBE), so that may be their error.", "rev-vdW-DF2": 0.0, "r²SCAN+rVV10": 0.0, "optB88-vdW": 0.0, "RPBE": 0.0}, {"member": "MoCp(CO)2(NO)", "note": "The precursor's carbon has no sink in the model's main runs, so any that stays shuts the face, and limits the growth by assumption. A lack of deposition by the precursor alone, or a window's upper end, is therefore no sign that it's stable. In the other limit, if its carbon can also become graphite with no barrier, which may be too easy, the precursor alone first goes on depositing at 575 °C in rev-vdW-DF2. Only bare C atoms and chains become graphite, so any other fragments can jam the face, and delay that by over 100 K.", "rev-vdW-DF2": 0.0, "r²SCAN+rVV10": 0.0, "optB88-vdW": 0.0, "RPBE": 0.0}, {"member": "MoCp2Cl2", "note": "As the precursor lands, a ligand already lets go of much of its hold on the metal, so its binding includes that, and its first barriers aren't those of the whole molecule. Whether a search finds such a form is partly chance, and can make similar precursors' binding differ by over 2 eV. The precursor's carbon has no sink in the model's main runs, so any that stays shuts the face, and limits the growth by assumption. A lack of deposition by the precursor alone, or a window's upper end, is therefore no sign that it's stable. In the other limit, if its carbon can also become graphite with no barrier, which may be too easy, the precursor alone first goes on depositing at 400 °C in rev-vdW-DF2. Only bare C atoms and chains become graphite, so any other fragments can jam the face, and delay that by over 100 K.", "rev-vdW-DF2": 0.0, "r²SCAN+rVV10": 0.0, "optB88-vdW": 0.0, "RPBE": 0.0}, {"member": "MoF5", "note": "MoF4 leaves as fast as its vapour pressure in the model allows at 100 °C in rev-vdW-DF2; 175 to 225 °C in r²SCAN+rVV10; 150 to 175 °C in optB88-vdW. That rate is an upper bound, and the pressure can be several powers of ten off, so any etching, onset or end of growth there is unsure. Up to 400 °C the film is etched as MoF4 in only some functionals (350 to 400 °C in RPBE), so that may be their error.", "rev-vdW-DF2": 0.0, "r²SCAN+rVV10": 0.0, "optB88-vdW": 0.0, "RPBE": 0.0}, {"member": "MoF6", "rev-vdW-DF2": 0.0, "r²SCAN+rVV10": 0.0, "optB88-vdW": 0.0, "RPBE": 0.0}, {"member": "MoH2(EtCp)2", "note": "As the precursor lands, a ligand already lets go of much of its hold on the metal, so its binding includes that, and its first barriers aren't those of the whole molecule. Whether a search finds such a form is partly chance, and can make similar precursors' binding differ by over 2 eV. The precursor's carbon has no sink in the model's main runs, so any that stays shuts the face, and limits the growth by assumption. A lack of deposition by the precursor alone, or a window's upper end, is therefore no sign that it's stable. In the other limit, if its carbon can also become graphite with no barrier, which may be too easy, the precursor alone first goes on depositing at 200 °C in rev-vdW-DF2. Only bare C atoms and chains become graphite, so any other fragments can jam the face, and delay that by over 100 K.", "rev-vdW-DF2": 0.0, "r²SCAN+rVV10": 0.0, "optB88-vdW": 0.0, "RPBE": 0.0}, {"member": "MoH2Cp2", "note": "As the precursor lands, a ligand already lets go of much of its hold on the metal, so its binding includes that, and its first barriers aren't those of the whole molecule. Whether a search finds such a form is partly chance, and can make similar precursors' binding differ by over 2 eV. The precursor's carbon has no sink in the model's main runs, so any that stays shuts the face, and limits the growth by assumption. A lack of deposition by the precursor alone, or a window's upper end, is therefore no sign that it's stable. In the other limit, if its carbon can also become graphite with no barrier, which may be too easy, the precursor alone first goes on depositing at 75 °C in rev-vdW-DF2. Only bare C atoms and chains become graphite, so any other fragments can jam the face, and delay that by over 100 K.", "rev-vdW-DF2": 0.0, "r²SCAN+rVV10": 0.0, "optB88-vdW": 0.0, "RPBE": 0.0}, {"member": "MoHCp(CO)3", "note": "The precursor's carbon has no sink in the model's main runs, so any that stays shuts the face, and limits the growth by assumption. A lack of deposition by the precursor alone, or a window's upper end, is therefore no sign that it's stable. In the other limit, if its carbon can also become graphite with no barrier, which may be too easy, the precursor alone first goes on depositing at 250 °C in rev-vdW-DF2. Only bare C atoms and chains become graphite, so any other fragments can jam the face, and delay that by over 100 K.", "rev-vdW-DF2": 0.0, "r²SCAN+rVV10": 0.0, "optB88-vdW": 0.0, "RPBE": 0.0}, {"member": "MoI4", "note": "MoI3 leaves as fast as its vapour pressure in the model allows at 400 to 425 °C in rev-vdW-DF2; 425 to 550 °C in r²SCAN+rVV10; 425 to 450 °C in optB88-vdW. That rate is an upper bound, and the pressure can be several powers of ten off, so any etching, onset or end of growth there is unsure. In rev-vdW-DF2 MoI4's dose is over 10,000 times its vapour pressure at 50 to 75 °C, so it would probably just condense there. The model doesn't let it, so any growth there may be false.", "rev-vdW-DF2": 0.0, "r²SCAN+rVV10": 0.0, "optB88-vdW": 0.0, "RPBE": 0.0}, {"member": "MoO2(acac)2", "note": "The precursor's carbon has no sink in the model's main runs, so any that stays shuts the face, and limits the growth by assumption. A lack of deposition by the precursor alone, or a window's upper end, is therefore no sign that it's stable. In the other limit, if its carbon can also become graphite with no barrier, which may be too easy, the precursor alone first goes on depositing at 625 °C in rev-vdW-DF2. Only bare C atoms and chains become graphite, so any other fragments can jam the face, and delay that by over 100 K.", "rev-vdW-DF2": 0.0, "r²SCAN+rVV10": 0.0, "optB88-vdW": 0.0, "RPBE": 0.0}, {"member": "MoO2Br2", "note": "Near or below the simulated amounts of O*, DFT's layers rebuild the face or react, so their saturation is unsure, and a real face may go on reacting.", "rev-vdW-DF2": 0.0, "r²SCAN+rVV10": 0.0, "optB88-vdW": 0.0, "RPBE": 0.0}, {"member": "MoO2Cl2", "note": "Near or below the simulated amounts of O*, DFT's layers rebuild the face or react, so their saturation is unsure, and a real face may go on reacting.", "rev-vdW-DF2": 0.0, "r²SCAN+rVV10": 0.0, "optB88-vdW": 0.0, "RPBE": 0.0}, {"member": "MoO2F2", "note": "Near or below the simulated amounts of O*, DFT's layers rebuild the face or react, so their saturation is unsure, and a real face may go on reacting.", "rev-vdW-DF2": 0.0, "r²SCAN+rVV10": 0.0, "optB88-vdW": 0.0, "RPBE": 0.0}, {"member": "MoO2I2", "note": "In rev-vdW-DF2 MoO2I2's dose is over 10,000 times its vapour pressure at 50 to 75 °C, so it would probably just condense there. The model doesn't let it, so any growth there may be false. Near or below the simulated amounts of O*, DFT's layers rebuild the face or react, so their saturation is unsure, and a real face may go on reacting.", "rev-vdW-DF2": 0.0, "r²SCAN+rVV10": 0.0, "optB88-vdW": 0.0, "RPBE": 0.0}, {"member": "MoOCl3", "note": "MoCl3 or MoCl4 or MoOCl2 leaves as fast as its vapour pressure in the model allows at 50 to 150 and 350 to 375 °C in optB88-vdW. That rate is an upper bound, and the pressure can be several powers of ten off, so any etching, onset or end of growth there is unsure. Up to 400 °C the film is etched as MoO2Cl2 in only some functionals (325 °C in RPBE), so that may be their error. Up to 400 °C the film is etched as MoCl4 in only some functionals (350 to 400 °C in RPBE), so that may be their error. Near or below the simulated amounts of O*, DFT's layers rebuild the face or react, so their saturation is unsure, and a real face may go on reacting.", "rev-vdW-DF2": 0.0, "r²SCAN+rVV10": 0.0, "optB88-vdW": 0.0, "RPBE": 0.0}, {"member": "MoOCl4", "note": "Near or below the simulated amounts of O*, DFT's layers rebuild the face or react, so their saturation is unsure, and a real face may go on reacting.", "rev-vdW-DF2": 0.0, "r²SCAN+rVV10": 0.0, "optB88-vdW": 0.0, "RPBE": 0.0}, {"member": "MoOF4", "note": "Up to 400 °C the film is etched as MoF4 in only some functionals (400 °C in RPBE), so that may be their error. Near or below the simulated amounts of O*, DFT's layers rebuild the face or react, so their saturation is unsure, and a real face may go on reacting.", "rev-vdW-DF2": 0.0, "r²SCAN+rVV10": 0.0, "optB88-vdW": 0.0, "RPBE": 0.0}], "agreement": {"margin": 25.0, "all methods but RPBE": {"on_each_member's_sign": {"agree": 0, "disagree": 0, "too_close_to_tell": 32}, "on_each_pair's_order": {"agree": 0, "disagree": 0, "too_close_to_tell": 496}}, "all methods": {"on_each_member's_sign": {"agree": 0, "disagree": 0, "too_close_to_tell": 32}, "on_each_pair's_order": {"agree": 0, "disagree": 0, "too_close_to_tell": 496}}, "r²SCAN+rVV10 against rev-vdW-DF2": {"on_each_member's_sign": {"agree": 0, "disagree": 0, "too_close_to_tell": 32}, "on_each_pair's_order": {"agree": 0, "disagree": 0, "too_close_to_tell": 496}, "mean_difference": 0.0, "mean_absolute_difference_as_percent_of_the_mean_size": null, "mean_absolute_difference_in_changes_between_members_as_percent_of_their_mean_size": null}, "optB88-vdW against rev-vdW-DF2": {"on_each_member's_sign": {"agree": 0, "disagree": 0, "too_close_to_tell": 32}, "on_each_pair's_order": {"agree": 0, "disagree": 0, "too_close_to_tell": 496}, "mean_difference": 0.0, "mean_absolute_difference_as_percent_of_the_mean_size": null, "mean_absolute_difference_in_changes_between_members_as_percent_of_their_mean_size": null}, "RPBE against rev-vdW-DF2": {"on_each_member's_sign": {"agree": 0, "disagree": 0, "too_close_to_tell": 32}, "on_each_pair's_order": {"agree": 0, "disagree": 0, "too_close_to_tell": 496}, "mean_difference": 0.0, "mean_absolute_difference_as_percent_of_the_mean_size": null, "mean_absolute_difference_in_changes_between_members_as_percent_of_their_mean_size": null}}}]}